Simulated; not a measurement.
{"series": "Thermal ALD on Rh(100) with O2 and then H2", "what_changes": "the metal's precursor", "about": "These values are gathered from the members' own records, and the series may have further members that aren't given here. A pair of members is compared in the methods that have both. The methods disagree on it if two put it in opposite orders, each by more than any stated margin, and it's otherwise too close to tell if one is within that margin. Signs are counted likewise. A percentage is null where the mean size is within the margin. Agreement between methods doesn't show that they're right.", "quantities": [{"quantity": "the lowest temperature at which the film grows, limited or not, in K", "methods_and_checks": ["Our own mean-field simulations of thermal ALD on one face of the film, every 25 °C from 50 to 650 °C, with rate constants from plane-wave DFT: rev-vdW-DF2's structures and vibrations, and each functional's single points. Doses are 10 Pa of the precursor for 2 s and 100 Pa of each co-reactant for 10 s. optB88-vdW is close kin to rev-vdW-DF2, and RPBE has no dispersion, which can give a molecule a false barrier to landing. The model has only the film's own surface and buries free carbon only where a quantity says so, so it can miss the decomposition that ends a real window. It assumes that by-products never return, so that an uphill cycle can run, that a dose of Si or B limits itself, and that just one layer of a compound film can react in a cycle, and mixes freely. It also assumes that H and a co-reactant's own species don't crowd the precursor's, though in DFT's layers they do. Many windows rest on that, so a note gives rev-vdW-DF2's value with shared crowding where it differs. Each cycle has its own list of steps, whose choice can change a carbon-bearing precursor's growth hundreds of times, and decide whether there is any. A full layer can jam, since a step's products need their whole size in it, which can give a false lack of growth. Growth counts as the film's where it's near its composition, the precursor doesn't go on depositing with its residues, and no one foreign solid stays favoured, with over one atom a nm² of its foreign elements on the face, through all the doses (in unlimited growth, the precursor's) of the last cycle, or of most of the last ones where they swing. One usually is after some dose, so a real film may be impure. Growth doesn't count as self-limited where a longer dose of the precursor, or of a co-reactant with Al or Zn, was found to raise the deposit steeply, to several layers. All four functionals put every checked deposition from a halide, a carbonyl or RuO4 too far uphill, by about half of its enthalpy's mean size, so a lack of growth, or etching, may be false even where they agree. This model missed our pass mark against published processes (70% of each outcome right, and temperatures within 50 K, better than guessing their median and 75% in order). So did an earlier version, whose cases guided its changes. It ran at its own doses, on flat faces, and is fitted to no case, but wasn't built blind to any. Growth counted, self-limited or not, at any temperature that the paper tried, unless one foreign solid stayed favoured. The figures are rev-vdW-DF2's. Its new cases are too few for a pass. Of 6 processes that grew the metal, it grew it in 3, but all of those are just old cases with one more dose. In 6 that grew an oxide or a nitride, it grew no metal, but nothing else either. For 7 precursors, its temperatures of decomposition were a mean 219 K from the published ones (42% of the absolute temperature; +162 K with its sign), or 120 K (23%; +40 K) if their carbon can become graphite, against 85 K for guessing their median. Many of the published ones are only upper bounds, and one is disputed. On the old cases, which are no test of the changes, it grew the metal in 19 of the 24 that did (RPBE in 4, and rev-vdW-DF2 in 2 if every adsorbate crowds every other), and wrongly in 3 of the 11 that didn't. It was off by 78 K (16%; +58 K) in 18 lowest reported temperatures of growth, against 47 K for guessing, and by 267 K (50%; +255 K) in 8 of decomposition, or 126 K (24%; +37 K) with graphite, against 86 K. Temperatures outside 50 to 650 °C count as those ends, and without graphite 9 of the 15 precursors didn't decompose below 650 °C. Most of the processes that grew the metal burn the ligands of Ru, Rh or Ir, and none confirms the model's growth from a chloride, or of a silicide or an aluminide. The model also missed our pass mark on published processes for Co, Cu, Ni, Pt, W and four nitrides, with no silicide or aluminide among them. They were listed beforehand, but the model was then changed after runs on closely related cycles, and a few weren't calculated. In rev-vdW-DF2 it grew the metal in 13 of 15 that did (7 if every adsorbate crowds every other, and 4 in RPBE), though two of those were only a Cu precursor's own decomposition. The count stayed at 13 until more of nitrogen's steps were added, which made it 14, but that came after these results had been seen, so the gain is no test. It grew the metal in just 2 of 12 more that had been set aside as poorer tests. It grew a conducting nitride in 2 of 10 that did, and only from 450 °C. Of 28 that gave an oxide, another nitride or nothing, it wrongly grew the conductor in 11 (4 with that crowding), and nothing in 14. With O₂ or O₃ as the only co-reactant, all 12 processes of Co, Cu, Ni and W really gave oxides, but it gave the metal in 7. It was off by a mean 122 K (23% of the absolute temperature; +89 K with its sign) in 11 lowest reported temperatures of growth, most of all on the nitrides, against 79 K for guessing their median. In 11 temperatures of decomposition, many only bounds and none on Cu or Ni, it was off by 264 K (51%; +264 K), or 135 K (26%; +84 K) with graphite, against 66 K. Those figures count as 650 °C the 2 that didn't grow below that, and the 7 that didn't decompose (1 with graphite)."], "members": [{"member": "Rh(C2H4)2(acac)", "note": "None up to 923 K in RPBE. With shared crowding, 373 K. At 250 °C rev-vdW-DF2 favours solid C after Rh(C2H4)2(acac), by 0.66 eV an atom; and RhO2 after O2, by 0.48 eV an atom. The model keeps such atoms on top, for another dose to remove, so a real film may be less pure, or that solid. The precursor's carbon has no sink in the model's main runs, so any that stays shuts the face, and limits the growth by assumption. A lack of deposition by the precursor alone, or a window's upper end, is therefore no sign that it's stable. In the other limit, if its carbon can also become graphite with no barrier, which may be too easy, the precursor alone first goes on depositing at 175 °C in rev-vdW-DF2. Only bare C atoms and chains become graphite, so any other fragments can jam the face, and delay that by over 100 K. RhO2 leaves as fast as its vapour pressure in the model allows at 350 to 425 °C in RPBE. That rate is an upper bound, and the pressure can be several powers of ten off, so any etching, onset or end of growth there is unsure. Near or below the simulated amounts of O*, DFT's layers rebuild the face or react, so their saturation is unsure, and a real face may go on reacting.", "rev-vdW-DF2": 348.0, "r²SCAN+rVV10": 348.0, "optB88-vdW": 373.0}, {"member": "Rh(C2H4)2Cp", "note": "Perhaps lower in r²SCAN+rVV10. With shared crowding, 473 K. The model keeps such atoms on top, for another dose to remove, so a real film may be less pure, or that solid. As the precursor lands, a ligand already lets go of much of its hold on the metal, so its binding includes that, and its first barriers aren't those of the whole molecule. Whether a search finds such a form is partly chance, and can make similar precursors' binding differ by over 2 eV. The precursor's carbon has no sink in the model's main runs, so any that stays shuts the face, and limits the growth by assumption. A lack of deposition by the precursor alone, or a window's upper end, is therefore no sign that it's stable. In the other limit, if its carbon can also become graphite with no barrier, which may be too easy, the precursor alone first goes on depositing at 225 °C in rev-vdW-DF2. Only bare C atoms and chains become graphite, so any other fragments can jam the face, and delay that by over 100 K. RhO2 leaves as fast as its vapour pressure in the model allows at 350 to 425 °C in RPBE. That rate is an upper bound, and the pressure can be several powers of ten off, so any etching, onset or end of growth there is unsure. Up to 400 °C the film is etched as RhO2 in only some functionals (400 °C in RPBE), so that may be their error. At 400 °C that gas's vapour pressure is about 1e-16 Pa in rev-vdW-DF2, 1e-21 Pa in r²SCAN+rVV10, 1e-17 Pa in optB88-vdW and 1e-4 Pa in RPBE. Near or below the simulated amounts of O*, DFT's layers rebuild the face or react, so their saturation is unsure, and a real face may go on reacting.", "rev-vdW-DF2": 398.0, "r²SCAN+rVV10": 323.0, "optB88-vdW": 398.0, "RPBE": 398.0}, {"member": "Rh(CH2CHCH2)(CO)2", "note": "Perhaps lower in rev-vdW-DF2, r²SCAN+rVV10 and optB88-vdW. At 225 °C rev-vdW-DF2 favours solid C after Rh(CH2CHCH2)(CO)2, by 0.90 eV an atom; and RhO2 after O2, by 0.50 eV an atom. The model keeps such atoms on top, for another dose to remove, so a real film may be less pure, or that solid. The precursor's carbon has no sink in the model's main runs, so any that stays shuts the face, and limits the growth by assumption. A lack of deposition by the precursor alone, or a window's upper end, is therefore no sign that it's stable. In the other limit, if its carbon can also become graphite with no barrier, which may be too easy, the precursor alone first goes on depositing at 175 °C in rev-vdW-DF2. Only bare C atoms and chains become graphite, so any other fragments can jam the face, and delay that by over 100 K. RhO2 leaves as fast as its vapour pressure in the model allows at 350 to 425 °C in RPBE. That rate is an upper bound, and the pressure can be several powers of ten off, so any etching, onset or end of growth there is unsure. Near or below the simulated amounts of C* and O*, DFT's layers rebuild the face or react, so their saturation is unsure, and a real face may go on reacting.", "rev-vdW-DF2": 323.0, "r²SCAN+rVV10": 323.0, "optB88-vdW": 323.0, "RPBE": 348.0}, {"member": "Rh(CH2CHCH2)3", "note": "Perhaps lower in rev-vdW-DF2, r²SCAN+rVV10 and optB88-vdW. At 225 °C rev-vdW-DF2 favours solid C after Rh(CH2CHCH2)3, by 0.76 eV an atom; and RhO2 after O2, by 0.50 eV an atom. The model keeps such atoms on top, for another dose to remove, so a real film may be less pure, or that solid. As the precursor lands, a ligand already lets go of much of its hold on the metal, so its binding includes that, and its first barriers aren't those of the whole molecule. Whether a search finds such a form is partly chance, and can make similar precursors' binding differ by over 2 eV. The precursor's carbon has no sink in the model's main runs, so any that stays shuts the face, and limits the growth by assumption. A lack of deposition by the precursor alone, or a window's upper end, is therefore no sign that it's stable. Only bare C atoms and chains become graphite, so any other fragments can jam the face, and delay that by over 100 K. RhO2 leaves as fast as its vapour pressure in the model allows at 350 to 425 °C in RPBE. That rate is an upper bound, and the pressure can be several powers of ten off, so any etching, onset or end of growth there is unsure. Up to 400 °C the film is etched as RhO2 in only some functionals (400 °C in RPBE), so that may be their error. At 400 °C that gas's vapour pressure is about 1e-16 Pa in rev-vdW-DF2, 1e-21 Pa in r²SCAN+rVV10, 1e-17 Pa in optB88-vdW and 1e-4 Pa in RPBE. Near or below the simulated amounts of C* and O*, DFT's layers rebuild the face or react, so their saturation is unsure, and a real face may go on reacting.", "rev-vdW-DF2": 323.0, "r²SCAN+rVV10": 323.0, "optB88-vdW": 323.0, "RPBE": 348.0}, {"member": "Rh(CH2CHCHCH2)Cp", "note": "Perhaps lower in rev-vdW-DF2, r²SCAN+rVV10 and optB88-vdW. With shared crowding, 498 K. At 250 °C rev-vdW-DF2 favours solid C after Rh(CH2CHCHCH2)Cp, by 0.95 eV an atom; and RhO2 after O2, by 0.48 eV an atom. The model keeps such atoms on top, for another dose to remove, so a real film may be less pure, or that solid. As the precursor lands, a ligand already lets go of much of its hold on the metal, so its binding includes that, and its first barriers aren't those of the whole molecule. Whether a search finds such a form is partly chance, and can make similar precursors' binding differ by over 2 eV. The precursor's carbon has no sink in the model's main runs, so any that stays shuts the face, and limits the growth by assumption. A lack of deposition by the precursor alone, or a window's upper end, is therefore no sign that it's stable. Only bare C atoms and chains become graphite, so any other fragments can jam the face, and delay that by over 100 K. RhO2 leaves as fast as its vapour pressure in the model allows at 350 to 425 °C in RPBE. That rate is an upper bound, and the pressure can be several powers of ten off, so any etching, onset or end of growth there is unsure. Up to 400 °C the film is etched as RhO2 in only some functionals (400 °C in RPBE), so that may be their error. At 400 °C that gas's vapour pressure is about 1e-16 Pa in rev-vdW-DF2, 1e-21 Pa in r²SCAN+rVV10, 1e-17 Pa in optB88-vdW and 1e-4 Pa in RPBE. Near or below the simulated amounts of O*, DFT's layers rebuild the face or react, so their saturation is unsure, and a real face may go on reacting.", "rev-vdW-DF2": 323.0, "r²SCAN+rVV10": 323.0, "optB88-vdW": 323.0, "RPBE": 398.0}, {"member": "Rh(EtCp)(chd)", "note": "None up to 923 K in RPBE. With shared crowding, 323 K. The model keeps such atoms on top, for another dose to remove, so a real film may be less pure, or that solid. The precursor's carbon has no sink in the model's main runs, so any that stays shuts the face, and limits the growth by assumption. A lack of deposition by the precursor alone, or a window's upper end, is therefore no sign that it's stable. Only bare C atoms and chains become graphite, so any other fragments can jam the face, and delay that by over 100 K. RhO2 leaves as fast as its vapour pressure in the model allows at 350 to 425 °C in RPBE. That rate is an upper bound, and the pressure can be several powers of ten off, so any etching, onset or end of growth there is unsure. Such swings need the model's uniform layer, and may not be real. Near or below the simulated amounts of O*, DFT's layers rebuild the face or react, so their saturation is unsure, and a real face may go on reacting.", "rev-vdW-DF2": 423.0, "r²SCAN+rVV10": 473.0, "optB88-vdW": 423.0}, {"member": "Rh(EtCp)(cod)", "note": "None up to 923 K in RPBE. With shared crowding, 523 K. The model keeps such atoms on top, for another dose to remove, so a real film may be less pure, or that solid. The precursor's carbon has no sink in the model's main runs, so any that stays shuts the face, and limits the growth by assumption. A lack of deposition by the precursor alone, or a window's upper end, is therefore no sign that it's stable. Only bare C atoms and chains become graphite, so any other fragments can jam the face, and delay that by over 100 K. RhO2 leaves as fast as its vapour pressure in the model allows at 350 to 425 °C in RPBE. That rate is an upper bound, and the pressure can be several powers of ten off, so any etching, onset or end of growth there is unsure. Near or below the simulated amounts of O*, DFT's layers rebuild the face or react, so their saturation is unsure, and a real face may go on reacting.", "rev-vdW-DF2": 423.0, "r²SCAN+rVV10": 448.0, "optB88-vdW": 423.0}, {"member": "Rh(MeCp)(chd)", "note": "None up to 923 K in RPBE. With shared crowding, 323 K. The model keeps such atoms on top, for another dose to remove, so a real film may be less pure, or that solid. The precursor's carbon has no sink in the model's main runs, so any that stays shuts the face, and limits the growth by assumption. A lack of deposition by the precursor alone, or a window's upper end, is therefore no sign that it's stable. Only bare C atoms and chains become graphite, so any other fragments can jam the face, and delay that by over 100 K. RhO2 leaves as fast as its vapour pressure in the model allows at 350 to 425 °C in RPBE. That rate is an upper bound, and the pressure can be several powers of ten off, so any etching, onset or end of growth there is unsure. Such swings need the model's uniform layer, and may not be real. Near or below the simulated amounts of O*, DFT's layers rebuild the face or react, so their saturation is unsure, and a real face may go on reacting.", "rev-vdW-DF2": 423.0, "r²SCAN+rVV10": 348.0, "optB88-vdW": 373.0}, {"member": "Rh(acac)(CO)2", "note": "Perhaps lower in rev-vdW-DF2. With shared crowding, 448 K. At 225 °C rev-vdW-DF2 favours solid C after Rh(acac)(CO)2, by 0.73 eV an atom; and RhO2 after O2, by 0.50 eV an atom. The model keeps such atoms on top, for another dose to remove, so a real film may be less pure, or that solid. The precursor's carbon has no sink in the model's main runs, so any that stays shuts the face, and limits the growth by assumption. A lack of deposition by the precursor alone, or a window's upper end, is therefore no sign that it's stable. In the other limit, if its carbon can also become graphite with no barrier, which may be too easy, the precursor alone first goes on depositing at 125 °C in rev-vdW-DF2. Only bare C atoms and chains become graphite, so any other fragments can jam the face, and delay that by over 100 K. RhO2 leaves as fast as its vapour pressure in the model allows at 350 to 425 °C in RPBE. That rate is an upper bound, and the pressure can be several powers of ten off, so any etching, onset or end of growth there is unsure. At 75 °C in optB88-vdW the cycles don't settle, but swing, and their mean is given. Such swings need the model's uniform layer, and may not be real. Up to 400 °C the film is etched as RhO2 in only some functionals (400 °C in RPBE), so that may be their error. At 400 °C that gas's vapour pressure is about 1e-16 Pa in rev-vdW-DF2, 1e-21 Pa in r²SCAN+rVV10, 1e-17 Pa in optB88-vdW and 1e-4 Pa in RPBE. Near or below the simulated amounts of C* and O*, DFT's layers rebuild the face or react, so their saturation is unsure, and a real face may go on reacting.", "rev-vdW-DF2": 323.0, "r²SCAN+rVV10": 348.0, "optB88-vdW": 348.0, "RPBE": 348.0}, {"member": "Rh(acac)(cod)", "note": "None up to 923 K in RPBE. With shared crowding, 498 K. The model keeps such atoms on top, for another dose to remove, so a real film may be less pure, or that solid. The precursor's carbon has no sink in the model's main runs, so any that stays shuts the face, and limits the growth by assumption. A lack of deposition by the precursor alone, or a window's upper end, is therefore no sign that it's stable. Only bare C atoms and chains become graphite, so any other fragments can jam the face, and delay that by over 100 K. RhO2 leaves as fast as its vapour pressure in the model allows at 350 to 425 °C in RPBE. That rate is an upper bound, and the pressure can be several powers of ten off, so any etching, onset or end of growth there is unsure. Near or below the simulated amounts of O*, DFT's layers rebuild the face or react, so their saturation is unsure, and a real face may go on reacting.", "rev-vdW-DF2": 423.0, "r²SCAN+rVV10": 448.0, "optB88-vdW": 423.0}, {"member": "Rh(acac)3", "note": "None up to 923 K in RPBE. At 250 °C rev-vdW-DF2 favours solid C after Rh(acac)3, by 0.67 eV an atom; and RhO2 after O2, by 0.48 eV an atom. The model keeps such atoms on top, for another dose to remove, so a real film may be less pure, or that solid. The precursor's carbon has no sink in the model's main runs, so any that stays shuts the face, and limits the growth by assumption. A lack of deposition by the precursor alone, or a window's upper end, is therefore no sign that it's stable. In the other limit, if its carbon can also become graphite with no barrier, which may be too easy, the precursor alone first goes on depositing at 225 °C in rev-vdW-DF2. Only bare C atoms and chains become graphite, so any other fragments can jam the face, and delay that by over 100 K. RhO2 leaves as fast as its vapour pressure in the model allows at 350 to 425 °C in RPBE. That rate is an upper bound, and the pressure can be several powers of ten off, so any etching, onset or end of growth there is unsure. At 100 °C in rev-vdW-DF2; 125 °C in optB88-vdW the cycles don't settle, but swing, and their mean is given. Such swings need the model's uniform layer, and may not be real. Near or below the simulated amounts of O*, DFT's layers rebuild the face or react, so their saturation is unsure, and a real face may go on reacting.", "rev-vdW-DF2": 348.0, "r²SCAN+rVV10": 348.0, "optB88-vdW": 348.0}, {"member": "Rh(cod)Cp", "note": "None up to 923 K in RPBE. With shared crowding, 523 K. The model keeps such atoms on top, for another dose to remove, so a real film may be less pure, or that solid. The precursor's carbon has no sink in the model's main runs, so any that stays shuts the face, and limits the growth by assumption. A lack of deposition by the precursor alone, or a window's upper end, is therefore no sign that it's stable. Only bare C atoms and chains become graphite, so any other fragments can jam the face, and delay that by over 100 K. RhO2 leaves as fast as its vapour pressure in the model allows at 350 to 425 °C in RPBE. That rate is an upper bound, and the pressure can be several powers of ten off, so any etching, onset or end of growth there is unsure. Near or below the simulated amounts of O*, DFT's layers rebuild the face or react, so their saturation is unsure, and a real face may go on reacting.", "rev-vdW-DF2": 423.0, "r²SCAN+rVV10": 448.0, "optB88-vdW": 448.0}, {"member": "Rh(hfac)(CO)2", "note": "Perhaps lower in rev-vdW-DF2, r²SCAN+rVV10 and optB88-vdW. With shared crowding, 373 K. At 225 °C, in most or all of the last cycles, rev-vdW-DF2 favours solid RhO2 after O2, by 0.50 eV an atom. The model keeps such atoms on top, for another dose to remove, so a real film may be less pure, or that solid. The precursor's carbon has no sink in the model's main runs, so any that stays shuts the face, and limits the growth by assumption. A lack of deposition by the precursor alone, or a window's upper end, is therefore no sign that it's stable. In the other limit, if its carbon can also become graphite with no barrier, which may be too easy, the precursor alone still stops up to 650 °C in rev-vdW-DF2. Other residues, or fragments that don't reach bare C, can still shut the face, so that is no sign of stability either. RhO2 leaves as fast as its vapour pressure in the model allows at 350 to 425 °C in RPBE. That rate is an upper bound, and the pressure can be several powers of ten off, so any etching, onset or end of growth there is unsure. Such swings need the model's uniform layer, and may not be real. Up to 400 °C the film is etched as RhO2 in only some functionals (400 °C in RPBE), so that may be their error. At 400 °C that gas's vapour pressure is about 1e-16 Pa in rev-vdW-DF2, 1e-21 Pa in r²SCAN+rVV10, 1e-17 Pa in optB88-vdW and 1e-4 Pa in RPBE. Near or below the simulated amounts of O*, DFT's layers rebuild the face or react, so their saturation is unsure, and a real face may go on reacting.", "rev-vdW-DF2": 323.0, "r²SCAN+rVV10": 323.0, "optB88-vdW": 323.0, "RPBE": 398.0}, {"member": "RhCp(CO)2", "note": "Perhaps lower in rev-vdW-DF2 and r²SCAN+rVV10. At 225 °C rev-vdW-DF2 favours solid C after RhCp(CO)2, by 1.03 eV an atom; and RhO2 after O2, by 0.50 eV an atom. The model keeps such atoms on top, for another dose to remove, so a real film may be less pure, or that solid. As the precursor lands, a ligand already lets go of much of its hold on the metal, so its binding includes that, and its first barriers aren't those of the whole molecule. Whether a search finds such a form is partly chance, and can make similar precursors' binding differ by over 2 eV. The precursor's carbon has no sink in the model's main runs, so any that stays shuts the face, and limits the growth by assumption. A lack of deposition by the precursor alone, or a window's upper end, is therefore no sign that it's stable. In the other limit, if its carbon can also become graphite with no barrier, which may be too easy, the precursor alone first goes on depositing at 250 °C in rev-vdW-DF2. Only bare C atoms and chains become graphite, so any other fragments can jam the face, and delay that by over 100 K. RhO2 leaves as fast as its vapour pressure in the model allows at 350 to 425 °C in RPBE. That rate is an upper bound, and the pressure can be several powers of ten off, so any etching, onset or end of growth there is unsure. Near or below the simulated amounts of O*, DFT's layers rebuild the face or react, so their saturation is unsure, and a real face may go on reacting.", "rev-vdW-DF2": 323.0, "r²SCAN+rVV10": 323.0, "optB88-vdW": 398.0, "RPBE": 398.0}, {"member": "[RhCl(CO)2]2", "note": "Perhaps lower in rev-vdW-DF2, r²SCAN+rVV10, optB88-vdW and RPBE. At 150 °C rev-vdW-DF2 favours solid RhO2 after O2, by 0.56 eV an atom. The model keeps such atoms on top, for another dose to remove, so a real film may be less pure, or that solid. The precursor's carbon has no sink in the model's main runs, so any that stays shuts the face, and limits the growth by assumption. A lack of deposition by the precursor alone, or a window's upper end, is therefore no sign that it's stable. Only bare C atoms and chains become graphite, so any other fragments can jam the face, and delay that by over 100 K. RhCl3 (which is assumed to be as volatile as RhI3) or RhO2 leaves as fast as its vapour pressure in the model allows at 475 to 575 °C in rev-vdW-DF2; 550 to 650 °C in r²SCAN+rVV10; 525 to 650 °C in optB88-vdW; 350 to 425 °C in RPBE. That rate is an upper bound, and the pressure can be several powers of ten off, so any etching, onset or end of growth there is unsure. Near or below the simulated amounts of O*, DFT's layers rebuild the face or react, so their saturation is unsure, and a real face may go on reacting.", "rev-vdW-DF2": 323.0, "r²SCAN+rVV10": 323.0, "optB88-vdW": 323.0, "RPBE": 323.0}, {"member": "[RhCl(PF3)2]2", "note": "Perhaps lower in rev-vdW-DF2, r²SCAN+rVV10, optB88-vdW and RPBE. At 225 °C rev-vdW-DF2 favours solid RhO2 after O2, by 0.50 eV an atom. The model keeps such atoms on top, for another dose to remove, so a real film may be less pure, or that solid. RhO2 leaves as fast as its vapour pressure in the model allows at 350 to 425 °C in RPBE. That rate is an upper bound, and the pressure can be several powers of ten off, so any etching, onset or end of growth there is unsure. Near or below the simulated amounts of O*, DFT's layers rebuild the face or react, so their saturation is unsure, and a real face may go on reacting.", "rev-vdW-DF2": 323.0, "r²SCAN+rVV10": 323.0, "optB88-vdW": 323.0, "RPBE": 323.0}], "agreement": {"margin": 25.0, "all methods but RPBE": {"on_each_member's_sign": {"agree": 16, "disagree": 0}, "on_each_pair's_order": {"agree": 37, "disagree": 0, "too_close_to_tell": 83}}, "all methods": {"on_each_member's_sign": {"agree": 16, "disagree": 0}, "on_each_pair's_order": {"agree": 37, "disagree": 0, "too_close_to_tell": 83}}, "r²SCAN+rVV10 against rev-vdW-DF2": {"on_each_member's_sign": {"agree": 16, "disagree": 0}, "on_each_pair's_order": {"agree": 40, "disagree": 0, "too_close_to_tell": 80}, "mean_difference": 0.0, "mean_absolute_difference_as_percent_of_the_mean_size": 5.2, "mean_absolute_difference_in_changes_between_members_as_percent_of_their_mean_size": 64.4}, "optB88-vdW against rev-vdW-DF2": {"on_each_member's_sign": {"agree": 16, "disagree": 0}, "on_each_pair's_order": {"agree": 51, "disagree": 0, "too_close_to_tell": 69}, "mean_difference": 6.25, "mean_absolute_difference_as_percent_of_the_mean_size": 3.5, "mean_absolute_difference_in_changes_between_members_as_percent_of_their_mean_size": 45.2}, "RPBE against rev-vdW-DF2": {"on_each_member's_sign": {"agree": 9, "disagree": 0}, "on_each_pair's_order": {"agree": 5, "disagree": 0, "too_close_to_tell": 31}, "mean_difference": 33.3, "mean_absolute_difference_as_percent_of_the_mean_size": 10.1, "mean_absolute_difference_in_changes_between_members_as_percent_of_their_mean_size": null}}}, {"quantity": "the lowest temperature at which the precursor by itself goes on depositing its metal, or a carbide, nitride, oxide or phosphide of it, in K", "methods_and_checks": ["Our own mean-field simulations of thermal ALD on one face of the film, every 25 °C from 50 to 650 °C, with rate constants from plane-wave DFT: rev-vdW-DF2's structures and vibrations, and each functional's single points. Doses are 10 Pa of the precursor for 2 s and 100 Pa of each co-reactant for 10 s. optB88-vdW is close kin to rev-vdW-DF2, and RPBE has no dispersion, which can give a molecule a false barrier to landing. The model has only the film's own surface and buries free carbon only where a quantity says so, so it can miss the decomposition that ends a real window. It assumes that by-products never return, so that an uphill cycle can run, that a dose of Si or B limits itself, and that just one layer of a compound film can react in a cycle, and mixes freely. It also assumes that H and a co-reactant's own species don't crowd the precursor's, though in DFT's layers they do. Many windows rest on that, so a note gives rev-vdW-DF2's value with shared crowding where it differs. Each cycle has its own list of steps, whose choice can change a carbon-bearing precursor's growth hundreds of times, and decide whether there is any. A full layer can jam, since a step's products need their whole size in it, which can give a false lack of growth. Growth counts as the film's where it's near its composition, the precursor doesn't go on depositing with its residues, and no one foreign solid stays favoured, with over one atom a nm² of its foreign elements on the face, through all the doses (in unlimited growth, the precursor's) of the last cycle, or of most of the last ones where they swing. One usually is after some dose, so a real film may be impure. Growth doesn't count as self-limited where a longer dose of the precursor, or of a co-reactant with Al or Zn, was found to raise the deposit steeply, to several layers. All four functionals put every checked deposition from a halide, a carbonyl or RuO4 too far uphill, by about half of its enthalpy's mean size, so a lack of growth, or etching, may be false even where they agree. This model missed our pass mark against published processes (70% of each outcome right, and temperatures within 50 K, better than guessing their median and 75% in order). So did an earlier version, whose cases guided its changes. It ran at its own doses, on flat faces, and is fitted to no case, but wasn't built blind to any. Growth counted, self-limited or not, at any temperature that the paper tried, unless one foreign solid stayed favoured. The figures are rev-vdW-DF2's. Its new cases are too few for a pass. Of 6 processes that grew the metal, it grew it in 3, but all of those are just old cases with one more dose. In 6 that grew an oxide or a nitride, it grew no metal, but nothing else either. For 7 precursors, its temperatures of decomposition were a mean 219 K from the published ones (42% of the absolute temperature; +162 K with its sign), or 120 K (23%; +40 K) if their carbon can become graphite, against 85 K for guessing their median. Many of the published ones are only upper bounds, and one is disputed. On the old cases, which are no test of the changes, it grew the metal in 19 of the 24 that did (RPBE in 4, and rev-vdW-DF2 in 2 if every adsorbate crowds every other), and wrongly in 3 of the 11 that didn't. It was off by 78 K (16%; +58 K) in 18 lowest reported temperatures of growth, against 47 K for guessing, and by 267 K (50%; +255 K) in 8 of decomposition, or 126 K (24%; +37 K) with graphite, against 86 K. Temperatures outside 50 to 650 °C count as those ends, and without graphite 9 of the 15 precursors didn't decompose below 650 °C. Most of the processes that grew the metal burn the ligands of Ru, Rh or Ir, and none confirms the model's growth from a chloride, or of a silicide or an aluminide. The model also missed our pass mark on published processes for Co, Cu, Ni, Pt, W and four nitrides, with no silicide or aluminide among them. They were listed beforehand, but the model was then changed after runs on closely related cycles, and a few weren't calculated. In rev-vdW-DF2 it grew the metal in 13 of 15 that did (7 if every adsorbate crowds every other, and 4 in RPBE), though two of those were only a Cu precursor's own decomposition. The count stayed at 13 until more of nitrogen's steps were added, which made it 14, but that came after these results had been seen, so the gain is no test. It grew the metal in just 2 of 12 more that had been set aside as poorer tests. It grew a conducting nitride in 2 of 10 that did, and only from 450 °C. Of 28 that gave an oxide, another nitride or nothing, it wrongly grew the conductor in 11 (4 with that crowding), and nothing in 14. With O₂ or O₃ as the only co-reactant, all 12 processes of Co, Cu, Ni and W really gave oxides, but it gave the metal in 7. It was off by a mean 122 K (23% of the absolute temperature; +89 K with its sign) in 11 lowest reported temperatures of growth, most of all on the nitrides, against 79 K for guessing their median. In 11 temperatures of decomposition, many only bounds and none on Cu or Ni, it was off by 264 K (51%; +264 K), or 135 K (26%; +84 K) with graphite, against 66 K. Those figures count as 650 °C the 2 that didn't grow below that, and the 7 that didn't decompose (1 with graphite)."], "members": [{"member": "Rh(C2H4)2(acac)", "note": "No temperature can be given in rev-vdW-DF2, r²SCAN+rVV10, optB88-vdW and RPBE. The precursor's carbon has no sink in the model's main runs, so any that stays shuts the face, and limits the growth by assumption. A lack of deposition by the precursor alone, or a window's upper end, is therefore no sign that it's stable. In the other limit, if its carbon can also become graphite with no barrier, which may be too easy, the precursor alone first goes on depositing at 175 °C in rev-vdW-DF2. Only bare C atoms and chains become graphite, so any other fragments can jam the face, and delay that by over 100 K. Near or below the simulated amounts of O*, DFT's layers rebuild the face or react, so their saturation is unsure, and a real face may go on reacting."}, {"member": "Rh(C2H4)2Cp", "note": "No temperature can be given in rev-vdW-DF2, r²SCAN+rVV10, optB88-vdW and RPBE. As the precursor lands, a ligand already lets go of much of its hold on the metal, so its binding includes that, and its first barriers aren't those of the whole molecule. Whether a search finds such a form is partly chance, and can make similar precursors' binding differ by over 2 eV. The precursor's carbon has no sink in the model's main runs, so any that stays shuts the face, and limits the growth by assumption. A lack of deposition by the precursor alone, or a window's upper end, is therefore no sign that it's stable. In the other limit, if its carbon can also become graphite with no barrier, which may be too easy, the precursor alone first goes on depositing at 225 °C in rev-vdW-DF2. Only bare C atoms and chains become graphite, so any other fragments can jam the face, and delay that by over 100 K."}, {"member": "Rh(CH2CHCH2)(CO)2", "note": "No temperature can be given in rev-vdW-DF2, r²SCAN+rVV10, optB88-vdW and RPBE. The precursor's carbon has no sink in the model's main runs, so any that stays shuts the face, and limits the growth by assumption. A lack of deposition by the precursor alone, or a window's upper end, is therefore no sign that it's stable. In the other limit, if its carbon can also become graphite with no barrier, which may be too easy, the precursor alone first goes on depositing at 175 °C in rev-vdW-DF2. Only bare C atoms and chains become graphite, so any other fragments can jam the face, and delay that by over 100 K. Near or below the simulated amounts of C* and O*, DFT's layers rebuild the face or react, so their saturation is unsure, and a real face may go on reacting."}, {"member": "Rh(CH2CHCH2)3", "note": "No temperature can be given in rev-vdW-DF2, r²SCAN+rVV10, optB88-vdW and RPBE. As the precursor lands, a ligand already lets go of much of its hold on the metal, so its binding includes that, and its first barriers aren't those of the whole molecule. Whether a search finds such a form is partly chance, and can make similar precursors' binding differ by over 2 eV. The precursor's carbon has no sink in the model's main runs, so any that stays shuts the face, and limits the growth by assumption. A lack of deposition by the precursor alone, or a window's upper end, is therefore no sign that it's stable. Only bare C atoms and chains become graphite, so any other fragments can jam the face, and delay that by over 100 K. Near or below the simulated amounts of C*, DFT's layers rebuild the face or react, so their saturation is unsure, and a real face may go on reacting."}, {"member": "Rh(CH2CHCHCH2)Cp", "note": "No temperature can be given in rev-vdW-DF2, r²SCAN+rVV10, optB88-vdW and RPBE. As the precursor lands, a ligand already lets go of much of its hold on the metal, so its binding includes that, and its first barriers aren't those of the whole molecule. Whether a search finds such a form is partly chance, and can make similar precursors' binding differ by over 2 eV. The precursor's carbon has no sink in the model's main runs, so any that stays shuts the face, and limits the growth by assumption. A lack of deposition by the precursor alone, or a window's upper end, is therefore no sign that it's stable. Only bare C atoms and chains become graphite, so any other fragments can jam the face, and delay that by over 100 K."}, {"member": "Rh(EtCp)(chd)", "note": "No temperature can be given in rev-vdW-DF2, r²SCAN+rVV10, optB88-vdW and RPBE. The precursor's carbon has no sink in the model's main runs, so any that stays shuts the face, and limits the growth by assumption. A lack of deposition by the precursor alone, or a window's upper end, is therefore no sign that it's stable. Only bare C atoms and chains become graphite, so any other fragments can jam the face, and delay that by over 100 K."}, {"member": "Rh(EtCp)(cod)", "note": "No temperature can be given in rev-vdW-DF2, r²SCAN+rVV10, optB88-vdW and RPBE. The precursor's carbon has no sink in the model's main runs, so any that stays shuts the face, and limits the growth by assumption. A lack of deposition by the precursor alone, or a window's upper end, is therefore no sign that it's stable. Only bare C atoms and chains become graphite, so any other fragments can jam the face, and delay that by over 100 K."}, {"member": "Rh(MeCp)(chd)", "note": "No temperature can be given in rev-vdW-DF2, r²SCAN+rVV10, optB88-vdW and RPBE. The precursor's carbon has no sink in the model's main runs, so any that stays shuts the face, and limits the growth by assumption. A lack of deposition by the precursor alone, or a window's upper end, is therefore no sign that it's stable. Only bare C atoms and chains become graphite, so any other fragments can jam the face, and delay that by over 100 K."}, {"member": "Rh(acac)(CO)2", "note": "No temperature can be given in rev-vdW-DF2, r²SCAN+rVV10, optB88-vdW and RPBE. The precursor's carbon has no sink in the model's main runs, so any that stays shuts the face, and limits the growth by assumption. A lack of deposition by the precursor alone, or a window's upper end, is therefore no sign that it's stable. In the other limit, if its carbon can also become graphite with no barrier, which may be too easy, the precursor alone first goes on depositing at 125 °C in rev-vdW-DF2. Only bare C atoms and chains become graphite, so any other fragments can jam the face, and delay that by over 100 K. Near or below the simulated amounts of C* and O*, DFT's layers rebuild the face or react, so their saturation is unsure, and a real face may go on reacting."}, {"member": "Rh(acac)(cod)", "note": "No temperature can be given in rev-vdW-DF2, r²SCAN+rVV10, optB88-vdW and RPBE. The precursor's carbon has no sink in the model's main runs, so any that stays shuts the face, and limits the growth by assumption. A lack of deposition by the precursor alone, or a window's upper end, is therefore no sign that it's stable. Only bare C atoms and chains become graphite, so any other fragments can jam the face, and delay that by over 100 K. Near or below the simulated amounts of O*, DFT's layers rebuild the face or react, so their saturation is unsure, and a real face may go on reacting."}, {"member": "Rh(acac)3", "note": "No temperature can be given in rev-vdW-DF2, r²SCAN+rVV10, optB88-vdW and RPBE. The precursor's carbon has no sink in the model's main runs, so any that stays shuts the face, and limits the growth by assumption. A lack of deposition by the precursor alone, or a window's upper end, is therefore no sign that it's stable. In the other limit, if its carbon can also become graphite with no barrier, which may be too easy, the precursor alone first goes on depositing at 225 °C in rev-vdW-DF2. Only bare C atoms and chains become graphite, so any other fragments can jam the face, and delay that by over 100 K. Near or below the simulated amounts of O*, DFT's layers rebuild the face or react, so their saturation is unsure, and a real face may go on reacting."}, {"member": "Rh(cod)Cp", "note": "No temperature can be given in rev-vdW-DF2, r²SCAN+rVV10, optB88-vdW and RPBE. The precursor's carbon has no sink in the model's main runs, so any that stays shuts the face, and limits the growth by assumption. A lack of deposition by the precursor alone, or a window's upper end, is therefore no sign that it's stable. Only bare C atoms and chains become graphite, so any other fragments can jam the face, and delay that by over 100 K."}, {"member": "Rh(hfac)(CO)2", "note": "No temperature can be given in rev-vdW-DF2, r²SCAN+rVV10, optB88-vdW and RPBE. The precursor's carbon has no sink in the model's main runs, so any that stays shuts the face, and limits the growth by assumption. A lack of deposition by the precursor alone, or a window's upper end, is therefore no sign that it's stable. In the other limit, if its carbon can also become graphite with no barrier, which may be too easy, the precursor alone still stops up to 650 °C in rev-vdW-DF2. Other residues, or fragments that don't reach bare C, can still shut the face, so that is no sign of stability either. Near or below the simulated amounts of O*, DFT's layers rebuild the face or react, so their saturation is unsure, and a real face may go on reacting."}, {"member": "RhCp(CO)2", "note": "No temperature can be given in rev-vdW-DF2, r²SCAN+rVV10, optB88-vdW and RPBE. As the precursor lands, a ligand already lets go of much of its hold on the metal, so its binding includes that, and its first barriers aren't those of the whole molecule. Whether a search finds such a form is partly chance, and can make similar precursors' binding differ by over 2 eV. The precursor's carbon has no sink in the model's main runs, so any that stays shuts the face, and limits the growth by assumption. A lack of deposition by the precursor alone, or a window's upper end, is therefore no sign that it's stable. In the other limit, if its carbon can also become graphite with no barrier, which may be too easy, the precursor alone first goes on depositing at 250 °C in rev-vdW-DF2. Only bare C atoms and chains become graphite, so any other fragments can jam the face, and delay that by over 100 K. Near or below the simulated amounts of O*, DFT's layers rebuild the face or react, so their saturation is unsure, and a real face may go on reacting."}, {"member": "[RhCl(CO)2]2", "note": "The precursor's carbon has no sink in the model's main runs, so any that stays shuts the face, and limits the growth by assumption. A lack of deposition by the precursor alone, or a window's upper end, is therefore no sign that it's stable. Only bare C atoms and chains become graphite, so any other fragments can jam the face, and delay that by over 100 K. RhCl3 (which is assumed to be as volatile as RhI3) leaves as fast as its vapour pressure in the model allows at 475 to 575 °C in rev-vdW-DF2; 550 to 650 °C in r²SCAN+rVV10; 525 to 650 °C in optB88-vdW. That rate is an upper bound, and the pressure can be several powers of ten off, so any etching, onset or end of growth there is unsure. Near or below the simulated amounts of O*, DFT's layers rebuild the face or react, so their saturation is unsure, and a real face may go on reacting.", "rev-vdW-DF2": 473.0, "r²SCAN+rVV10": 548.0, "optB88-vdW": 473.0, "RPBE": 448.0}, {"member": "[RhCl(PF3)2]2", "rev-vdW-DF2": 623.0, "r²SCAN+rVV10": 698.0, "optB88-vdW": 648.0, "RPBE": 598.0}], "agreement": {"margin": 25.0, "all methods but RPBE": {"on_each_member's_sign": {"agree": 2, "disagree": 0}, "on_each_pair's_order": {"agree": 1, "disagree": 0}}, "all methods": {"on_each_member's_sign": {"agree": 2, "disagree": 0}, "on_each_pair's_order": {"agree": 1, "disagree": 0}}, "r²SCAN+rVV10 against rev-vdW-DF2": {"on_each_member's_sign": {"agree": 2, "disagree": 0}, "on_each_pair's_order": {"agree": 1, "disagree": 0}, "mean_difference": 75.0, "mean_absolute_difference_as_percent_of_the_mean_size": 13.7, "mean_absolute_difference_in_changes_between_members_as_percent_of_their_mean_size": 0.0}, "optB88-vdW against rev-vdW-DF2": {"on_each_member's_sign": {"agree": 2, "disagree": 0}, "on_each_pair's_order": {"agree": 1, "disagree": 0}, "mean_difference": 12.5, "mean_absolute_difference_as_percent_of_the_mean_size": 2.3, "mean_absolute_difference_in_changes_between_members_as_percent_of_their_mean_size": 16.7}, "RPBE against rev-vdW-DF2": {"on_each_member's_sign": {"agree": 2, "disagree": 0}, "on_each_pair's_order": {"agree": 1, "disagree": 0}, "mean_difference": -25.0, "mean_absolute_difference_as_percent_of_the_mean_size": 4.6, "mean_absolute_difference_in_changes_between_members_as_percent_of_their_mean_size": 0.0}}}, {"quantity": "the lowest temperature at which one dose of the precursor by itself leaves a C atom a nm² in broken ligands, in K", "methods_and_checks": ["Our own mean-field simulations of thermal ALD on one face of the film, every 25 °C from 50 to 650 °C, with rate constants from plane-wave DFT: rev-vdW-DF2's structures and vibrations, and each functional's single points. Doses are 10 Pa of the precursor for 2 s and 100 Pa of each co-reactant for 10 s. optB88-vdW is close kin to rev-vdW-DF2, and RPBE has no dispersion, which can give a molecule a false barrier to landing. The model has only the film's own surface and buries free carbon only where a quantity says so, so it can miss the decomposition that ends a real window. It assumes that by-products never return, so that an uphill cycle can run, that a dose of Si or B limits itself, and that just one layer of a compound film can react in a cycle, and mixes freely. It also assumes that H and a co-reactant's own species don't crowd the precursor's, though in DFT's layers they do. Many windows rest on that, so a note gives rev-vdW-DF2's value with shared crowding where it differs. Each cycle has its own list of steps, whose choice can change a carbon-bearing precursor's growth hundreds of times, and decide whether there is any. A full layer can jam, since a step's products need their whole size in it, which can give a false lack of growth. Growth counts as the film's where it's near its composition, the precursor doesn't go on depositing with its residues, and no one foreign solid stays favoured, with over one atom a nm² of its foreign elements on the face, through all the doses (in unlimited growth, the precursor's) of the last cycle, or of most of the last ones where they swing. One usually is after some dose, so a real film may be impure. Growth doesn't count as self-limited where a longer dose of the precursor, or of a co-reactant with Al or Zn, was found to raise the deposit steeply, to several layers. All four functionals put every checked deposition from a halide, a carbonyl or RuO4 too far uphill, by about half of its enthalpy's mean size, so a lack of growth, or etching, may be false even where they agree. This model missed our pass mark against published processes (70% of each outcome right, and temperatures within 50 K, better than guessing their median and 75% in order). So did an earlier version, whose cases guided its changes. It ran at its own doses, on flat faces, and is fitted to no case, but wasn't built blind to any. Growth counted, self-limited or not, at any temperature that the paper tried, unless one foreign solid stayed favoured. The figures are rev-vdW-DF2's. Its new cases are too few for a pass. Of 6 processes that grew the metal, it grew it in 3, but all of those are just old cases with one more dose. In 6 that grew an oxide or a nitride, it grew no metal, but nothing else either. For 7 precursors, its temperatures of decomposition were a mean 219 K from the published ones (42% of the absolute temperature; +162 K with its sign), or 120 K (23%; +40 K) if their carbon can become graphite, against 85 K for guessing their median. Many of the published ones are only upper bounds, and one is disputed. On the old cases, which are no test of the changes, it grew the metal in 19 of the 24 that did (RPBE in 4, and rev-vdW-DF2 in 2 if every adsorbate crowds every other), and wrongly in 3 of the 11 that didn't. It was off by 78 K (16%; +58 K) in 18 lowest reported temperatures of growth, against 47 K for guessing, and by 267 K (50%; +255 K) in 8 of decomposition, or 126 K (24%; +37 K) with graphite, against 86 K. Temperatures outside 50 to 650 °C count as those ends, and without graphite 9 of the 15 precursors didn't decompose below 650 °C. Most of the processes that grew the metal burn the ligands of Ru, Rh or Ir, and none confirms the model's growth from a chloride, or of a silicide or an aluminide. The model also missed our pass mark on published processes for Co, Cu, Ni, Pt, W and four nitrides, with no silicide or aluminide among them. They were listed beforehand, but the model was then changed after runs on closely related cycles, and a few weren't calculated. In rev-vdW-DF2 it grew the metal in 13 of 15 that did (7 if every adsorbate crowds every other, and 4 in RPBE), though two of those were only a Cu precursor's own decomposition. The count stayed at 13 until more of nitrogen's steps were added, which made it 14, but that came after these results had been seen, so the gain is no test. It grew the metal in just 2 of 12 more that had been set aside as poorer tests. It grew a conducting nitride in 2 of 10 that did, and only from 450 °C. Of 28 that gave an oxide, another nitride or nothing, it wrongly grew the conductor in 11 (4 with that crowding), and nothing in 14. With O₂ or O₃ as the only co-reactant, all 12 processes of Co, Cu, Ni and W really gave oxides, but it gave the metal in 7. It was off by a mean 122 K (23% of the absolute temperature; +89 K with its sign) in 11 lowest reported temperatures of growth, most of all on the nitrides, against 79 K for guessing their median. In 11 temperatures of decomposition, many only bounds and none on Cu or Ni, it was off by 264 K (51%; +264 K), or 135 K (26%; +84 K) with graphite, against 66 K. Those figures count as 650 °C the 2 that didn't grow below that, and the 7 that didn't decompose (1 with graphite)."], "members": [{"member": "Rh(C2H4)2(acac)", "note": "None up to 923 K in RPBE. Perhaps lower in rev-vdW-DF2, r²SCAN+rVV10 and optB88-vdW. The precursor's carbon has no sink in the model's main runs, so any that stays shuts the face, and limits the growth by assumption. A lack of deposition by the precursor alone, or a window's upper end, is therefore no sign that it's stable. In the other limit, if its carbon can also become graphite with no barrier, which may be too easy, the precursor alone first goes on depositing at 175 °C in rev-vdW-DF2. Only bare C atoms and chains become graphite, so any other fragments can jam the face, and delay that by over 100 K. Near or below the simulated amounts of O*, DFT's layers rebuild the face or react, so their saturation is unsure, and a real face may go on reacting.", "rev-vdW-DF2": 323.0, "r²SCAN+rVV10": 323.0, "optB88-vdW": 323.0}, {"member": "Rh(C2H4)2Cp", "note": "Perhaps lower in rev-vdW-DF2, r²SCAN+rVV10 and optB88-vdW. As the precursor lands, a ligand already lets go of much of its hold on the metal, so its binding includes that, and its first barriers aren't those of the whole molecule. Whether a search finds such a form is partly chance, and can make similar precursors' binding differ by over 2 eV. The precursor's carbon has no sink in the model's main runs, so any that stays shuts the face, and limits the growth by assumption. A lack of deposition by the precursor alone, or a window's upper end, is therefore no sign that it's stable. In the other limit, if its carbon can also become graphite with no barrier, which may be too easy, the precursor alone first goes on depositing at 225 °C in rev-vdW-DF2. Only bare C atoms and chains become graphite, so any other fragments can jam the face, and delay that by over 100 K.", "rev-vdW-DF2": 323.0, "r²SCAN+rVV10": 323.0, "optB88-vdW": 323.0, "RPBE": 373.0}, {"member": "Rh(CH2CHCH2)(CO)2", "note": "Perhaps lower in rev-vdW-DF2, r²SCAN+rVV10, optB88-vdW and RPBE. The precursor's carbon has no sink in the model's main runs, so any that stays shuts the face, and limits the growth by assumption. A lack of deposition by the precursor alone, or a window's upper end, is therefore no sign that it's stable. In the other limit, if its carbon can also become graphite with no barrier, which may be too easy, the precursor alone first goes on depositing at 175 °C in rev-vdW-DF2. Only bare C atoms and chains become graphite, so any other fragments can jam the face, and delay that by over 100 K. Near or below the simulated amounts of C* and O*, DFT's layers rebuild the face or react, so their saturation is unsure, and a real face may go on reacting.", "rev-vdW-DF2": 323.0, "r²SCAN+rVV10": 323.0, "optB88-vdW": 323.0, "RPBE": 323.0}, {"member": "Rh(CH2CHCH2)3", "note": "Perhaps lower in rev-vdW-DF2, r²SCAN+rVV10, optB88-vdW and RPBE. As the precursor lands, a ligand already lets go of much of its hold on the metal, so its binding includes that, and its first barriers aren't those of the whole molecule. Whether a search finds such a form is partly chance, and can make similar precursors' binding differ by over 2 eV. The precursor's carbon has no sink in the model's main runs, so any that stays shuts the face, and limits the growth by assumption. A lack of deposition by the precursor alone, or a window's upper end, is therefore no sign that it's stable. Only bare C atoms and chains become graphite, so any other fragments can jam the face, and delay that by over 100 K. Near or below the simulated amounts of C*, DFT's layers rebuild the face or react, so their saturation is unsure, and a real face may go on reacting.", "rev-vdW-DF2": 323.0, "r²SCAN+rVV10": 323.0, "optB88-vdW": 323.0, "RPBE": 323.0}, {"member": "Rh(CH2CHCHCH2)Cp", "note": "Perhaps lower in rev-vdW-DF2, r²SCAN+rVV10, optB88-vdW and RPBE. As the precursor lands, a ligand already lets go of much of its hold on the metal, so its binding includes that, and its first barriers aren't those of the whole molecule. Whether a search finds such a form is partly chance, and can make similar precursors' binding differ by over 2 eV. The precursor's carbon has no sink in the model's main runs, so any that stays shuts the face, and limits the growth by assumption. A lack of deposition by the precursor alone, or a window's upper end, is therefore no sign that it's stable. Only bare C atoms and chains become graphite, so any other fragments can jam the face, and delay that by over 100 K.", "rev-vdW-DF2": 323.0, "r²SCAN+rVV10": 323.0, "optB88-vdW": 323.0, "RPBE": 323.0}, {"member": "Rh(EtCp)(chd)", "note": "None up to 923 K in RPBE. Perhaps lower in rev-vdW-DF2, r²SCAN+rVV10 and optB88-vdW. The precursor's carbon has no sink in the model's main runs, so any that stays shuts the face, and limits the growth by assumption. A lack of deposition by the precursor alone, or a window's upper end, is therefore no sign that it's stable. Only bare C atoms and chains become graphite, so any other fragments can jam the face, and delay that by over 100 K.", "rev-vdW-DF2": 323.0, "r²SCAN+rVV10": 323.0, "optB88-vdW": 323.0}, {"member": "Rh(EtCp)(cod)", "note": "Perhaps lower in rev-vdW-DF2, r²SCAN+rVV10 and optB88-vdW. The precursor's carbon has no sink in the model's main runs, so any that stays shuts the face, and limits the growth by assumption. A lack of deposition by the precursor alone, or a window's upper end, is therefore no sign that it's stable. Only bare C atoms and chains become graphite, so any other fragments can jam the face, and delay that by over 100 K.", "rev-vdW-DF2": 323.0, "r²SCAN+rVV10": 323.0, "optB88-vdW": 323.0, "RPBE": 873.0}, {"member": "Rh(MeCp)(chd)", "note": "None up to 923 K in RPBE. Perhaps lower in rev-vdW-DF2, r²SCAN+rVV10 and optB88-vdW. The precursor's carbon has no sink in the model's main runs, so any that stays shuts the face, and limits the growth by assumption. A lack of deposition by the precursor alone, or a window's upper end, is therefore no sign that it's stable. Only bare C atoms and chains become graphite, so any other fragments can jam the face, and delay that by over 100 K.", "rev-vdW-DF2": 323.0, "r²SCAN+rVV10": 323.0, "optB88-vdW": 323.0}, {"member": "Rh(acac)(CO)2", "note": "Perhaps lower in rev-vdW-DF2, r²SCAN+rVV10, optB88-vdW and RPBE. The precursor's carbon has no sink in the model's main runs, so any that stays shuts the face, and limits the growth by assumption. A lack of deposition by the precursor alone, or a window's upper end, is therefore no sign that it's stable. In the other limit, if its carbon can also become graphite with no barrier, which may be too easy, the precursor alone first goes on depositing at 125 °C in rev-vdW-DF2. Only bare C atoms and chains become graphite, so any other fragments can jam the face, and delay that by over 100 K. Near or below the simulated amounts of C* and O*, DFT's layers rebuild the face or react, so their saturation is unsure, and a real face may go on reacting.", "rev-vdW-DF2": 323.0, "r²SCAN+rVV10": 323.0, "optB88-vdW": 323.0, "RPBE": 323.0}, {"member": "Rh(acac)(cod)", "note": "None up to 923 K in RPBE. Perhaps lower in rev-vdW-DF2, r²SCAN+rVV10 and optB88-vdW. The precursor's carbon has no sink in the model's main runs, so any that stays shuts the face, and limits the growth by assumption. A lack of deposition by the precursor alone, or a window's upper end, is therefore no sign that it's stable. Only bare C atoms and chains become graphite, so any other fragments can jam the face, and delay that by over 100 K. Near or below the simulated amounts of O*, DFT's layers rebuild the face or react, so their saturation is unsure, and a real face may go on reacting.", "rev-vdW-DF2": 323.0, "r²SCAN+rVV10": 323.0, "optB88-vdW": 323.0}, {"member": "Rh(acac)3", "note": "None up to 923 K in RPBE. Perhaps lower in rev-vdW-DF2, r²SCAN+rVV10 and optB88-vdW. The precursor's carbon has no sink in the model's main runs, so any that stays shuts the face, and limits the growth by assumption. A lack of deposition by the precursor alone, or a window's upper end, is therefore no sign that it's stable. In the other limit, if its carbon can also become graphite with no barrier, which may be too easy, the precursor alone first goes on depositing at 225 °C in rev-vdW-DF2. Only bare C atoms and chains become graphite, so any other fragments can jam the face, and delay that by over 100 K. Near or below the simulated amounts of O*, DFT's layers rebuild the face or react, so their saturation is unsure, and a real face may go on reacting.", "rev-vdW-DF2": 323.0, "r²SCAN+rVV10": 323.0, "optB88-vdW": 323.0}, {"member": "Rh(cod)Cp", "note": "None up to 923 K in RPBE. Perhaps lower in rev-vdW-DF2, r²SCAN+rVV10 and optB88-vdW. The precursor's carbon has no sink in the model's main runs, so any that stays shuts the face, and limits the growth by assumption. A lack of deposition by the precursor alone, or a window's upper end, is therefore no sign that it's stable. Only bare C atoms and chains become graphite, so any other fragments can jam the face, and delay that by over 100 K.", "rev-vdW-DF2": 323.0, "r²SCAN+rVV10": 323.0, "optB88-vdW": 323.0}, {"member": "Rh(hfac)(CO)2", "note": "Perhaps lower in rev-vdW-DF2, r²SCAN+rVV10, optB88-vdW and RPBE. The precursor's carbon has no sink in the model's main runs, so any that stays shuts the face, and limits the growth by assumption. A lack of deposition by the precursor alone, or a window's upper end, is therefore no sign that it's stable. In the other limit, if its carbon can also become graphite with no barrier, which may be too easy, the precursor alone still stops up to 650 °C in rev-vdW-DF2. Other residues, or fragments that don't reach bare C, can still shut the face, so that is no sign of stability either. Near or below the simulated amounts of O*, DFT's layers rebuild the face or react, so their saturation is unsure, and a real face may go on reacting.", "rev-vdW-DF2": 323.0, "r²SCAN+rVV10": 323.0, "optB88-vdW": 323.0, "RPBE": 323.0}, {"member": "RhCp(CO)2", "note": "Perhaps lower in rev-vdW-DF2 and RPBE. As the precursor lands, a ligand already lets go of much of its hold on the metal, so its binding includes that, and its first barriers aren't those of the whole molecule. Whether a search finds such a form is partly chance, and can make similar precursors' binding differ by over 2 eV. The precursor's carbon has no sink in the model's main runs, so any that stays shuts the face, and limits the growth by assumption. A lack of deposition by the precursor alone, or a window's upper end, is therefore no sign that it's stable. In the other limit, if its carbon can also become graphite with no barrier, which may be too easy, the precursor alone first goes on depositing at 250 °C in rev-vdW-DF2. Only bare C atoms and chains become graphite, so any other fragments can jam the face, and delay that by over 100 K. Near or below the simulated amounts of O*, DFT's layers rebuild the face or react, so their saturation is unsure, and a real face may go on reacting.", "rev-vdW-DF2": 323.0, "r²SCAN+rVV10": 348.0, "optB88-vdW": 348.0, "RPBE": 323.0}, {"member": "[RhCl(CO)2]2", "note": "None up to 923 K in rev-vdW-DF2, r²SCAN+rVV10, optB88-vdW and RPBE. The precursor's carbon has no sink in the model's main runs, so any that stays shuts the face, and limits the growth by assumption. A lack of deposition by the precursor alone, or a window's upper end, is therefore no sign that it's stable. Only bare C atoms and chains become graphite, so any other fragments can jam the face, and delay that by over 100 K. RhCl3 (which is assumed to be as volatile as RhI3) leaves as fast as its vapour pressure in the model allows at 475 to 575 °C in rev-vdW-DF2; 550 to 650 °C in r²SCAN+rVV10; 525 to 650 °C in optB88-vdW. That rate is an upper bound, and the pressure can be several powers of ten off, so any etching, onset or end of growth there is unsure. Near or below the simulated amounts of O*, DFT's layers rebuild the face or react, so their saturation is unsure, and a real face may go on reacting."}], "agreement": {"margin": 25.0, "all methods but RPBE": {"on_each_member's_sign": {"agree": 14, "disagree": 0}, "on_each_pair's_order": {"agree": 0, "disagree": 0, "too_close_to_tell": 91}}, "all methods": {"on_each_member's_sign": {"agree": 14, "disagree": 0}, "on_each_pair's_order": {"agree": 0, "disagree": 0, "too_close_to_tell": 91}}, "r²SCAN+rVV10 against rev-vdW-DF2": {"on_each_member's_sign": {"agree": 14, "disagree": 0}, "on_each_pair's_order": {"agree": 0, "disagree": 0, "too_close_to_tell": 91}, "mean_difference": 1.79, "mean_absolute_difference_as_percent_of_the_mean_size": 0.6, "mean_absolute_difference_in_changes_between_members_as_percent_of_their_mean_size": null}, "optB88-vdW against rev-vdW-DF2": {"on_each_member's_sign": {"agree": 14, "disagree": 0}, "on_each_pair's_order": {"agree": 0, "disagree": 0, "too_close_to_tell": 91}, "mean_difference": 1.79, "mean_absolute_difference_as_percent_of_the_mean_size": 0.6, "mean_absolute_difference_in_changes_between_members_as_percent_of_their_mean_size": null}, "RPBE against rev-vdW-DF2": {"on_each_member's_sign": {"agree": 8, "disagree": 0}, "on_each_pair's_order": {"agree": 0, "disagree": 0, "too_close_to_tell": 28}, "mean_difference": 75.0, "mean_absolute_difference_as_percent_of_the_mean_size": 23.2, "mean_absolute_difference_in_changes_between_members_as_percent_of_their_mean_size": null}}}, {"quantity": "the lowest temperature at which the precursor by itself goes on depositing if its carbon can also become graphite with no barrier, in K", "methods_and_checks": ["Our own mean-field simulations of thermal ALD on one face of the film, every 25 °C from 50 to 650 °C, with rate constants from plane-wave DFT: rev-vdW-DF2's structures and vibrations, and each functional's single points. Doses are 10 Pa of the precursor for 2 s and 100 Pa of each co-reactant for 10 s. optB88-vdW is close kin to rev-vdW-DF2, and RPBE has no dispersion, which can give a molecule a false barrier to landing. The model has only the film's own surface and buries free carbon only where a quantity says so, so it can miss the decomposition that ends a real window. It assumes that by-products never return, so that an uphill cycle can run, that a dose of Si or B limits itself, and that just one layer of a compound film can react in a cycle, and mixes freely. It also assumes that H and a co-reactant's own species don't crowd the precursor's, though in DFT's layers they do. Many windows rest on that, so a note gives rev-vdW-DF2's value with shared crowding where it differs. Each cycle has its own list of steps, whose choice can change a carbon-bearing precursor's growth hundreds of times, and decide whether there is any. A full layer can jam, since a step's products need their whole size in it, which can give a false lack of growth. Growth counts as the film's where it's near its composition, the precursor doesn't go on depositing with its residues, and no one foreign solid stays favoured, with over one atom a nm² of its foreign elements on the face, through all the doses (in unlimited growth, the precursor's) of the last cycle, or of most of the last ones where they swing. One usually is after some dose, so a real film may be impure. Growth doesn't count as self-limited where a longer dose of the precursor, or of a co-reactant with Al or Zn, was found to raise the deposit steeply, to several layers. All four functionals put every checked deposition from a halide, a carbonyl or RuO4 too far uphill, by about half of its enthalpy's mean size, so a lack of growth, or etching, may be false even where they agree. This model missed our pass mark against published processes (70% of each outcome right, and temperatures within 50 K, better than guessing their median and 75% in order). So did an earlier version, whose cases guided its changes. It ran at its own doses, on flat faces, and is fitted to no case, but wasn't built blind to any. Growth counted, self-limited or not, at any temperature that the paper tried, unless one foreign solid stayed favoured. The figures are rev-vdW-DF2's. Its new cases are too few for a pass. Of 6 processes that grew the metal, it grew it in 3, but all of those are just old cases with one more dose. In 6 that grew an oxide or a nitride, it grew no metal, but nothing else either. For 7 precursors, its temperatures of decomposition were a mean 219 K from the published ones (42% of the absolute temperature; +162 K with its sign), or 120 K (23%; +40 K) if their carbon can become graphite, against 85 K for guessing their median. Many of the published ones are only upper bounds, and one is disputed. On the old cases, which are no test of the changes, it grew the metal in 19 of the 24 that did (RPBE in 4, and rev-vdW-DF2 in 2 if every adsorbate crowds every other), and wrongly in 3 of the 11 that didn't. It was off by 78 K (16%; +58 K) in 18 lowest reported temperatures of growth, against 47 K for guessing, and by 267 K (50%; +255 K) in 8 of decomposition, or 126 K (24%; +37 K) with graphite, against 86 K. Temperatures outside 50 to 650 °C count as those ends, and without graphite 9 of the 15 precursors didn't decompose below 650 °C. Most of the processes that grew the metal burn the ligands of Ru, Rh or Ir, and none confirms the model's growth from a chloride, or of a silicide or an aluminide. The model also missed our pass mark on published processes for Co, Cu, Ni, Pt, W and four nitrides, with no silicide or aluminide among them. They were listed beforehand, but the model was then changed after runs on closely related cycles, and a few weren't calculated. In rev-vdW-DF2 it grew the metal in 13 of 15 that did (7 if every adsorbate crowds every other, and 4 in RPBE), though two of those were only a Cu precursor's own decomposition. The count stayed at 13 until more of nitrogen's steps were added, which made it 14, but that came after these results had been seen, so the gain is no test. It grew the metal in just 2 of 12 more that had been set aside as poorer tests. It grew a conducting nitride in 2 of 10 that did, and only from 450 °C. Of 28 that gave an oxide, another nitride or nothing, it wrongly grew the conductor in 11 (4 with that crowding), and nothing in 14. With O₂ or O₃ as the only co-reactant, all 12 processes of Co, Cu, Ni and W really gave oxides, but it gave the metal in 7. It was off by a mean 122 K (23% of the absolute temperature; +89 K with its sign) in 11 lowest reported temperatures of growth, most of all on the nitrides, against 79 K for guessing their median. In 11 temperatures of decomposition, many only bounds and none on Cu or Ni, it was off by 264 K (51%; +264 K), or 135 K (26%; +84 K) with graphite, against 66 K. Those figures count as 650 °C the 2 that didn't grow below that, and the 7 that didn't decompose (1 with graphite)."], "members": [{"member": "Rh(C2H4)2(acac)", "note": "No temperature can be given in RPBE. The precursor's carbon has no sink in the model's main runs, so any that stays shuts the face, and limits the growth by assumption. A lack of deposition by the precursor alone, or a window's upper end, is therefore no sign that it's stable. In the other limit, if its carbon can also become graphite with no barrier, which may be too easy, the precursor alone first goes on depositing at 175 °C in rev-vdW-DF2. Only bare C atoms and chains become graphite, so any other fragments can jam the face, and delay that by over 100 K. Near or below the simulated amounts of O*, DFT's layers rebuild the face or react, so their saturation is unsure, and a real face may go on reacting.", "rev-vdW-DF2": 448.0, "r²SCAN+rVV10": 473.0, "optB88-vdW": 423.0}, {"member": "Rh(C2H4)2Cp", "note": "With shared crowding, 473 K. As the precursor lands, a ligand already lets go of much of its hold on the metal, so its binding includes that, and its first barriers aren't those of the whole molecule. Whether a search finds such a form is partly chance, and can make similar precursors' binding differ by over 2 eV. The precursor's carbon has no sink in the model's main runs, so any that stays shuts the face, and limits the growth by assumption. A lack of deposition by the precursor alone, or a window's upper end, is therefore no sign that it's stable. In the other limit, if its carbon can also become graphite with no barrier, which may be too easy, the precursor alone first goes on depositing at 225 °C in rev-vdW-DF2. Only bare C atoms and chains become graphite, so any other fragments can jam the face, and delay that by over 100 K.", "rev-vdW-DF2": 498.0, "r²SCAN+rVV10": 523.0, "optB88-vdW": 448.0, "RPBE": 473.0}, {"member": "Rh(CH2CHCH2)(CO)2", "note": "With shared crowding, 498 K. The precursor's carbon has no sink in the model's main runs, so any that stays shuts the face, and limits the growth by assumption. A lack of deposition by the precursor alone, or a window's upper end, is therefore no sign that it's stable. In the other limit, if its carbon can also become graphite with no barrier, which may be too easy, the precursor alone first goes on depositing at 175 °C in rev-vdW-DF2. Only bare C atoms and chains become graphite, so any other fragments can jam the face, and delay that by over 100 K. Near or below the simulated amounts of C* and O*, DFT's layers rebuild the face or react, so their saturation is unsure, and a real face may go on reacting.", "rev-vdW-DF2": 448.0, "r²SCAN+rVV10": 448.0, "optB88-vdW": 448.0, "RPBE": 473.0}, {"member": "Rh(CH2CHCH2)3", "note": "With shared crowding, 498 K. As the precursor lands, a ligand already lets go of much of its hold on the metal, so its binding includes that, and its first barriers aren't those of the whole molecule. Whether a search finds such a form is partly chance, and can make similar precursors' binding differ by over 2 eV. The precursor's carbon has no sink in the model's main runs, so any that stays shuts the face, and limits the growth by assumption. A lack of deposition by the precursor alone, or a window's upper end, is therefore no sign that it's stable. Only bare C atoms and chains become graphite, so any other fragments can jam the face, and delay that by over 100 K. Near or below the simulated amounts of C*, DFT's layers rebuild the face or react, so their saturation is unsure, and a real face may go on reacting.", "rev-vdW-DF2": 473.0, "r²SCAN+rVV10": 473.0, "optB88-vdW": 473.0, "RPBE": 473.0}, {"member": "Rh(CH2CHCHCH2)Cp", "note": "As the precursor lands, a ligand already lets go of much of its hold on the metal, so its binding includes that, and its first barriers aren't those of the whole molecule. Whether a search finds such a form is partly chance, and can make similar precursors' binding differ by over 2 eV. The precursor's carbon has no sink in the model's main runs, so any that stays shuts the face, and limits the growth by assumption. A lack of deposition by the precursor alone, or a window's upper end, is therefore no sign that it's stable. Only bare C atoms and chains become graphite, so any other fragments can jam the face, and delay that by over 100 K.", "rev-vdW-DF2": 548.0, "r²SCAN+rVV10": 623.0, "optB88-vdW": 473.0, "RPBE": 473.0}, {"member": "Rh(EtCp)(chd)", "note": "No temperature can be given in RPBE. With shared crowding, 573 K. The precursor's carbon has no sink in the model's main runs, so any that stays shuts the face, and limits the growth by assumption. A lack of deposition by the precursor alone, or a window's upper end, is therefore no sign that it's stable. Only bare C atoms and chains become graphite, so any other fragments can jam the face, and delay that by over 100 K.", "rev-vdW-DF2": 548.0, "r²SCAN+rVV10": 598.0, "optB88-vdW": 548.0}, {"member": "Rh(EtCp)(cod)", "note": "No temperature can be given in RPBE. With shared crowding, 573 K. The precursor's carbon has no sink in the model's main runs, so any that stays shuts the face, and limits the growth by assumption. A lack of deposition by the precursor alone, or a window's upper end, is therefore no sign that it's stable. Only bare C atoms and chains become graphite, so any other fragments can jam the face, and delay that by over 100 K.", "rev-vdW-DF2": 548.0, "r²SCAN+rVV10": 598.0, "optB88-vdW": 548.0}, {"member": "Rh(MeCp)(chd)", "note": "No temperature can be given in RPBE. The precursor's carbon has no sink in the model's main runs, so any that stays shuts the face, and limits the growth by assumption. A lack of deposition by the precursor alone, or a window's upper end, is therefore no sign that it's stable. Only bare C atoms and chains become graphite, so any other fragments can jam the face, and delay that by over 100 K.", "rev-vdW-DF2": 548.0, "r²SCAN+rVV10": 573.0, "optB88-vdW": 548.0}, {"member": "Rh(acac)(CO)2", "note": "The precursor's carbon has no sink in the model's main runs, so any that stays shuts the face, and limits the growth by assumption. A lack of deposition by the precursor alone, or a window's upper end, is therefore no sign that it's stable. In the other limit, if its carbon can also become graphite with no barrier, which may be too easy, the precursor alone first goes on depositing at 125 °C in rev-vdW-DF2. Only bare C atoms and chains become graphite, so any other fragments can jam the face, and delay that by over 100 K. Near or below the simulated amounts of C* and O*, DFT's layers rebuild the face or react, so their saturation is unsure, and a real face may go on reacting.", "rev-vdW-DF2": 398.0, "r²SCAN+rVV10": 448.0, "optB88-vdW": 448.0, "RPBE": 398.0}, {"member": "Rh(acac)(cod)", "note": "No temperature can be given in RPBE. The precursor's carbon has no sink in the model's main runs, so any that stays shuts the face, and limits the growth by assumption. A lack of deposition by the precursor alone, or a window's upper end, is therefore no sign that it's stable. Only bare C atoms and chains become graphite, so any other fragments can jam the face, and delay that by over 100 K. Near or below the simulated amounts of O*, DFT's layers rebuild the face or react, so their saturation is unsure, and a real face may go on reacting.", "rev-vdW-DF2": 548.0, "r²SCAN+rVV10": 598.0, "optB88-vdW": 548.0}, {"member": "Rh(acac)3", "note": "No temperature can be given in RPBE. The precursor's carbon has no sink in the model's main runs, so any that stays shuts the face, and limits the growth by assumption. A lack of deposition by the precursor alone, or a window's upper end, is therefore no sign that it's stable. In the other limit, if its carbon can also become graphite with no barrier, which may be too easy, the precursor alone first goes on depositing at 225 °C in rev-vdW-DF2. Only bare C atoms and chains become graphite, so any other fragments can jam the face, and delay that by over 100 K. Near or below the simulated amounts of O*, DFT's layers rebuild the face or react, so their saturation is unsure, and a real face may go on reacting.", "rev-vdW-DF2": 498.0, "r²SCAN+rVV10": 523.0, "optB88-vdW": 473.0}, {"member": "Rh(cod)Cp", "note": "No temperature can be given in RPBE. The precursor's carbon has no sink in the model's main runs, so any that stays shuts the face, and limits the growth by assumption. A lack of deposition by the precursor alone, or a window's upper end, is therefore no sign that it's stable. Only bare C atoms and chains become graphite, so any other fragments can jam the face, and delay that by over 100 K.", "rev-vdW-DF2": 548.0, "r²SCAN+rVV10": 598.0, "optB88-vdW": 573.0}, {"member": "Rh(hfac)(CO)2", "note": "No temperature can be given in rev-vdW-DF2, r²SCAN+rVV10, optB88-vdW and RPBE. The precursor's carbon has no sink in the model's main runs, so any that stays shuts the face, and limits the growth by assumption. A lack of deposition by the precursor alone, or a window's upper end, is therefore no sign that it's stable. In the other limit, if its carbon can also become graphite with no barrier, which may be too easy, the precursor alone still stops up to 650 °C in rev-vdW-DF2. Other residues, or fragments that don't reach bare C, can still shut the face, so that is no sign of stability either. Near or below the simulated amounts of O*, DFT's layers rebuild the face or react, so their saturation is unsure, and a real face may go on reacting."}, {"member": "RhCp(CO)2", "note": "As the precursor lands, a ligand already lets go of much of its hold on the metal, so its binding includes that, and its first barriers aren't those of the whole molecule. Whether a search finds such a form is partly chance, and can make similar precursors' binding differ by over 2 eV. The precursor's carbon has no sink in the model's main runs, so any that stays shuts the face, and limits the growth by assumption. A lack of deposition by the precursor alone, or a window's upper end, is therefore no sign that it's stable. In the other limit, if its carbon can also become graphite with no barrier, which may be too easy, the precursor alone first goes on depositing at 250 °C in rev-vdW-DF2. Only bare C atoms and chains become graphite, so any other fragments can jam the face, and delay that by over 100 K. Near or below the simulated amounts of O*, DFT's layers rebuild the face or react, so their saturation is unsure, and a real face may go on reacting.", "rev-vdW-DF2": 523.0, "r²SCAN+rVV10": 548.0, "optB88-vdW": 498.0, "RPBE": 498.0}, {"member": "[RhCl(CO)2]2", "note": "The precursor's carbon has no sink in the model's main runs, so any that stays shuts the face, and limits the growth by assumption. A lack of deposition by the precursor alone, or a window's upper end, is therefore no sign that it's stable. Only bare C atoms and chains become graphite, so any other fragments can jam the face, and delay that by over 100 K. RhCl3 (which is assumed to be as volatile as RhI3) leaves as fast as its vapour pressure in the model allows at 475 to 575 °C in rev-vdW-DF2; 550 to 650 °C in r²SCAN+rVV10; 525 to 650 °C in optB88-vdW. That rate is an upper bound, and the pressure can be several powers of ten off, so any etching, onset or end of growth there is unsure. Near or below the simulated amounts of O*, DFT's layers rebuild the face or react, so their saturation is unsure, and a real face may go on reacting.", "rev-vdW-DF2": 473.0, "r²SCAN+rVV10": 548.0, "optB88-vdW": 473.0, "RPBE": 448.0}], "agreement": {"margin": 25.0, "all methods but RPBE": {"on_each_member's_sign": {"agree": 14, "disagree": 0}, "on_each_pair's_order": {"agree": 39, "disagree": 1, "too_close_to_tell": 51}}, "all methods": {"on_each_member's_sign": {"agree": 14, "disagree": 0}, "on_each_pair's_order": {"agree": 38, "disagree": 1, "too_close_to_tell": 52}}, "r²SCAN+rVV10 against rev-vdW-DF2": {"on_each_member's_sign": {"agree": 14, "disagree": 0}, "on_each_pair's_order": {"agree": 52, "disagree": 0, "too_close_to_tell": 39}, "mean_difference": 37.5, "mean_absolute_difference_as_percent_of_the_mean_size": 7.4, "mean_absolute_difference_in_changes_between_members_as_percent_of_their_mean_size": 48.3}, "optB88-vdW against rev-vdW-DF2": {"on_each_member's_sign": {"agree": 14, "disagree": 0}, "on_each_pair's_order": {"agree": 40, "disagree": 0, "too_close_to_tell": 51}, "mean_difference": -8.93, "mean_absolute_difference_as_percent_of_the_mean_size": 3.9, "mean_absolute_difference_in_changes_between_members_as_percent_of_their_mean_size": 59.2}, "RPBE against rev-vdW-DF2": {"on_each_member's_sign": {"agree": 7, "disagree": 0}, "on_each_pair's_order": {"agree": 7, "disagree": 0, "too_close_to_tell": 14}, "mean_difference": -17.9, "mean_absolute_difference_as_percent_of_the_mean_size": 5.2, "mean_absolute_difference_in_changes_between_members_as_percent_of_their_mean_size": 60.0}}}, {"quantity": "the width of the film's window of self-limited growth up to 400 °C, in K (25 for each temperature in it)", "methods_and_checks": ["Our own mean-field simulations of thermal ALD on one face of the film, every 25 °C from 50 to 650 °C, with rate constants from plane-wave DFT: rev-vdW-DF2's structures and vibrations, and each functional's single points. Doses are 10 Pa of the precursor for 2 s and 100 Pa of each co-reactant for 10 s. optB88-vdW is close kin to rev-vdW-DF2, and RPBE has no dispersion, which can give a molecule a false barrier to landing. The model has only the film's own surface and buries free carbon only where a quantity says so, so it can miss the decomposition that ends a real window. It assumes that by-products never return, so that an uphill cycle can run, that a dose of Si or B limits itself, and that just one layer of a compound film can react in a cycle, and mixes freely. It also assumes that H and a co-reactant's own species don't crowd the precursor's, though in DFT's layers they do. Many windows rest on that, so a note gives rev-vdW-DF2's value with shared crowding where it differs. Each cycle has its own list of steps, whose choice can change a carbon-bearing precursor's growth hundreds of times, and decide whether there is any. A full layer can jam, since a step's products need their whole size in it, which can give a false lack of growth. Growth counts as the film's where it's near its composition, the precursor doesn't go on depositing with its residues, and no one foreign solid stays favoured, with over one atom a nm² of its foreign elements on the face, through all the doses (in unlimited growth, the precursor's) of the last cycle, or of most of the last ones where they swing. One usually is after some dose, so a real film may be impure. Growth doesn't count as self-limited where a longer dose of the precursor, or of a co-reactant with Al or Zn, was found to raise the deposit steeply, to several layers. All four functionals put every checked deposition from a halide, a carbonyl or RuO4 too far uphill, by about half of its enthalpy's mean size, so a lack of growth, or etching, may be false even where they agree. This model missed our pass mark against published processes (70% of each outcome right, and temperatures within 50 K, better than guessing their median and 75% in order). So did an earlier version, whose cases guided its changes. It ran at its own doses, on flat faces, and is fitted to no case, but wasn't built blind to any. Growth counted, self-limited or not, at any temperature that the paper tried, unless one foreign solid stayed favoured. The figures are rev-vdW-DF2's. Its new cases are too few for a pass. Of 6 processes that grew the metal, it grew it in 3, but all of those are just old cases with one more dose. In 6 that grew an oxide or a nitride, it grew no metal, but nothing else either. For 7 precursors, its temperatures of decomposition were a mean 219 K from the published ones (42% of the absolute temperature; +162 K with its sign), or 120 K (23%; +40 K) if their carbon can become graphite, against 85 K for guessing their median. Many of the published ones are only upper bounds, and one is disputed. On the old cases, which are no test of the changes, it grew the metal in 19 of the 24 that did (RPBE in 4, and rev-vdW-DF2 in 2 if every adsorbate crowds every other), and wrongly in 3 of the 11 that didn't. It was off by 78 K (16%; +58 K) in 18 lowest reported temperatures of growth, against 47 K for guessing, and by 267 K (50%; +255 K) in 8 of decomposition, or 126 K (24%; +37 K) with graphite, against 86 K. Temperatures outside 50 to 650 °C count as those ends, and without graphite 9 of the 15 precursors didn't decompose below 650 °C. Most of the processes that grew the metal burn the ligands of Ru, Rh or Ir, and none confirms the model's growth from a chloride, or of a silicide or an aluminide. The model also missed our pass mark on published processes for Co, Cu, Ni, Pt, W and four nitrides, with no silicide or aluminide among them. They were listed beforehand, but the model was then changed after runs on closely related cycles, and a few weren't calculated. In rev-vdW-DF2 it grew the metal in 13 of 15 that did (7 if every adsorbate crowds every other, and 4 in RPBE), though two of those were only a Cu precursor's own decomposition. The count stayed at 13 until more of nitrogen's steps were added, which made it 14, but that came after these results had been seen, so the gain is no test. It grew the metal in just 2 of 12 more that had been set aside as poorer tests. It grew a conducting nitride in 2 of 10 that did, and only from 450 °C. Of 28 that gave an oxide, another nitride or nothing, it wrongly grew the conductor in 11 (4 with that crowding), and nothing in 14. With O₂ or O₃ as the only co-reactant, all 12 processes of Co, Cu, Ni and W really gave oxides, but it gave the metal in 7. It was off by a mean 122 K (23% of the absolute temperature; +89 K with its sign) in 11 lowest reported temperatures of growth, most of all on the nitrides, against 79 K for guessing their median. In 11 temperatures of decomposition, many only bounds and none on Cu or Ni, it was off by 264 K (51%; +264 K), or 135 K (26%; +84 K) with graphite, against 66 K. Those figures count as 650 °C the 2 that didn't grow below that, and the 7 that didn't decompose (1 with graphite)."], "members": [{"member": "Rh(C2H4)2(acac)", "note": "The precursor's own deposition leaves 100 K of rev-vdW-DF2's window if its carbon can also become graphite with no barrier. At 250 °C rev-vdW-DF2 favours solid C after Rh(C2H4)2(acac), by 0.66 eV an atom; and RhO2 after O2, by 0.48 eV an atom. The model keeps such atoms on top, for another dose to remove, so a real film may be less pure, or that solid. The precursor's carbon has no sink in the model's main runs, so any that stays shuts the face, and limits the growth by assumption. A lack of deposition by the precursor alone, or a window's upper end, is therefore no sign that it's stable. In the other limit, if its carbon can also become graphite with no barrier, which may be too easy, the precursor alone first goes on depositing at 175 °C in rev-vdW-DF2. Only bare C atoms and chains become graphite, so any other fragments can jam the face, and delay that by over 100 K. RhO2 leaves as fast as its vapour pressure in the model allows at 350 to 425 °C in RPBE. That rate is an upper bound, and the pressure can be several powers of ten off, so any etching, onset or end of growth there is unsure. Near or below the simulated amounts of O*, DFT's layers rebuild the face or react, so their saturation is unsure, and a real face may go on reacting.", "rev-vdW-DF2": 350.0, "r²SCAN+rVV10": 350.0, "RPBE": 0.0}, {"member": "Rh(C2H4)2Cp", "note": "With shared crowding, 225 K. The precursor's own deposition leaves 125 K of rev-vdW-DF2's window if its carbon can also become graphite with no barrier. The model keeps such atoms on top, for another dose to remove, so a real film may be less pure, or that solid. As the precursor lands, a ligand already lets go of much of its hold on the metal, so its binding includes that, and its first barriers aren't those of the whole molecule. Whether a search finds such a form is partly chance, and can make similar precursors' binding differ by over 2 eV. The precursor's carbon has no sink in the model's main runs, so any that stays shuts the face, and limits the growth by assumption. A lack of deposition by the precursor alone, or a window's upper end, is therefore no sign that it's stable. In the other limit, if its carbon can also become graphite with no barrier, which may be too easy, the precursor alone first goes on depositing at 225 °C in rev-vdW-DF2. Only bare C atoms and chains become graphite, so any other fragments can jam the face, and delay that by over 100 K. RhO2 leaves as fast as its vapour pressure in the model allows at 350 to 425 °C in RPBE. That rate is an upper bound, and the pressure can be several powers of ten off, so any etching, onset or end of growth there is unsure. Up to 400 °C the film is etched as RhO2 in only some functionals (400 °C in RPBE), so that may be their error. At 400 °C that gas's vapour pressure is about 1e-16 Pa in rev-vdW-DF2, 1e-21 Pa in r²SCAN+rVV10, 1e-17 Pa in optB88-vdW and 1e-4 Pa in RPBE. Near or below the simulated amounts of O*, DFT's layers rebuild the face or react, so their saturation is unsure, and a real face may go on reacting.", "rev-vdW-DF2": 300.0, "optB88-vdW": 300.0}, {"member": "Rh(CH2CHCH2)(CO)2", "note": "The precursor's own deposition leaves 150 K of rev-vdW-DF2's window if its carbon can also become graphite with no barrier. At 225 °C rev-vdW-DF2 favours solid C after Rh(CH2CHCH2)(CO)2, by 0.90 eV an atom; and RhO2 after O2, by 0.50 eV an atom. The model keeps such atoms on top, for another dose to remove, so a real film may be less pure, or that solid. The precursor's carbon has no sink in the model's main runs, so any that stays shuts the face, and limits the growth by assumption. A lack of deposition by the precursor alone, or a window's upper end, is therefore no sign that it's stable. In the other limit, if its carbon can also become graphite with no barrier, which may be too easy, the precursor alone first goes on depositing at 175 °C in rev-vdW-DF2. Only bare C atoms and chains become graphite, so any other fragments can jam the face, and delay that by over 100 K. RhO2 leaves as fast as its vapour pressure in the model allows at 350 to 425 °C in RPBE. That rate is an upper bound, and the pressure can be several powers of ten off, so any etching, onset or end of growth there is unsure. Near or below the simulated amounts of C* and O*, DFT's layers rebuild the face or react, so their saturation is unsure, and a real face may go on reacting.", "RPBE": 350.0}, {"member": "Rh(CH2CHCH2)3", "note": "The precursor's own deposition leaves 150 K of rev-vdW-DF2's window if its carbon can also become graphite with no barrier. At 225 °C rev-vdW-DF2 favours solid C after Rh(CH2CHCH2)3, by 0.76 eV an atom; and RhO2 after O2, by 0.50 eV an atom. The model keeps such atoms on top, for another dose to remove, so a real film may be less pure, or that solid. As the precursor lands, a ligand already lets go of much of its hold on the metal, so its binding includes that, and its first barriers aren't those of the whole molecule. Whether a search finds such a form is partly chance, and can make similar precursors' binding differ by over 2 eV. The precursor's carbon has no sink in the model's main runs, so any that stays shuts the face, and limits the growth by assumption. A lack of deposition by the precursor alone, or a window's upper end, is therefore no sign that it's stable. Only bare C atoms and chains become graphite, so any other fragments can jam the face, and delay that by over 100 K. RhO2 leaves as fast as its vapour pressure in the model allows at 350 to 425 °C in RPBE. That rate is an upper bound, and the pressure can be several powers of ten off, so any etching, onset or end of growth there is unsure. Up to 400 °C the film is etched as RhO2 in only some functionals (400 °C in RPBE), so that may be their error. At 400 °C that gas's vapour pressure is about 1e-16 Pa in rev-vdW-DF2, 1e-21 Pa in r²SCAN+rVV10, 1e-17 Pa in optB88-vdW and 1e-4 Pa in RPBE. Near or below the simulated amounts of C* and O*, DFT's layers rebuild the face or react, so their saturation is unsure, and a real face may go on reacting."}, {"member": "Rh(CH2CHCHCH2)Cp", "note": "The precursor's own deposition leaves 175 K of rev-vdW-DF2's window if its carbon can also become graphite with no barrier. At 250 °C rev-vdW-DF2 favours solid C after Rh(CH2CHCHCH2)Cp, by 0.95 eV an atom; and RhO2 after O2, by 0.48 eV an atom. The model keeps such atoms on top, for another dose to remove, so a real film may be less pure, or that solid. As the precursor lands, a ligand already lets go of much of its hold on the metal, so its binding includes that, and its first barriers aren't those of the whole molecule. Whether a search finds such a form is partly chance, and can make similar precursors' binding differ by over 2 eV. The precursor's carbon has no sink in the model's main runs, so any that stays shuts the face, and limits the growth by assumption. A lack of deposition by the precursor alone, or a window's upper end, is therefore no sign that it's stable. Only bare C atoms and chains become graphite, so any other fragments can jam the face, and delay that by over 100 K. RhO2 leaves as fast as its vapour pressure in the model allows at 350 to 425 °C in RPBE. That rate is an upper bound, and the pressure can be several powers of ten off, so any etching, onset or end of growth there is unsure. Up to 400 °C the film is etched as RhO2 in only some functionals (400 °C in RPBE), so that may be their error. At 400 °C that gas's vapour pressure is about 1e-16 Pa in rev-vdW-DF2, 1e-21 Pa in r²SCAN+rVV10, 1e-17 Pa in optB88-vdW and 1e-4 Pa in RPBE. Near or below the simulated amounts of O*, DFT's layers rebuild the face or react, so their saturation is unsure, and a real face may go on reacting.", "optB88-vdW": 300.0}, {"member": "Rh(EtCp)(chd)", "note": "The precursor's own deposition leaves 125 K of rev-vdW-DF2's window if its carbon can also become graphite with no barrier. The model keeps such atoms on top, for another dose to remove, so a real film may be less pure, or that solid. The precursor's carbon has no sink in the model's main runs, so any that stays shuts the face, and limits the growth by assumption. A lack of deposition by the precursor alone, or a window's upper end, is therefore no sign that it's stable. Only bare C atoms and chains become graphite, so any other fragments can jam the face, and delay that by over 100 K. RhO2 leaves as fast as its vapour pressure in the model allows at 350 to 425 °C in RPBE. That rate is an upper bound, and the pressure can be several powers of ten off, so any etching, onset or end of growth there is unsure. Such swings need the model's uniform layer, and may not be real. Near or below the simulated amounts of O*, DFT's layers rebuild the face or react, so their saturation is unsure, and a real face may go on reacting.", "r²SCAN+rVV10": 225.0, "RPBE": 0.0}, {"member": "Rh(EtCp)(cod)", "note": "With shared crowding, 150 K. The precursor's own deposition leaves 125 K of rev-vdW-DF2's window if its carbon can also become graphite with no barrier. The model keeps such atoms on top, for another dose to remove, so a real film may be less pure, or that solid. The precursor's carbon has no sink in the model's main runs, so any that stays shuts the face, and limits the growth by assumption. A lack of deposition by the precursor alone, or a window's upper end, is therefore no sign that it's stable. Only bare C atoms and chains become graphite, so any other fragments can jam the face, and delay that by over 100 K. RhO2 leaves as fast as its vapour pressure in the model allows at 350 to 425 °C in RPBE. That rate is an upper bound, and the pressure can be several powers of ten off, so any etching, onset or end of growth there is unsure. Near or below the simulated amounts of O*, DFT's layers rebuild the face or react, so their saturation is unsure, and a real face may go on reacting.", "r²SCAN+rVV10": 250.0, "RPBE": 0.0}, {"member": "Rh(MeCp)(chd)", "note": "With shared crowding, 225 K. The precursor's own deposition leaves 150 K of rev-vdW-DF2's window if its carbon can also become graphite with no barrier. The model keeps such atoms on top, for another dose to remove, so a real film may be less pure, or that solid. The precursor's carbon has no sink in the model's main runs, so any that stays shuts the face, and limits the growth by assumption. A lack of deposition by the precursor alone, or a window's upper end, is therefore no sign that it's stable. Only bare C atoms and chains become graphite, so any other fragments can jam the face, and delay that by over 100 K. RhO2 leaves as fast as its vapour pressure in the model allows at 350 to 425 °C in RPBE. That rate is an upper bound, and the pressure can be several powers of ten off, so any etching, onset or end of growth there is unsure. Such swings need the model's uniform layer, and may not be real. Near or below the simulated amounts of O*, DFT's layers rebuild the face or react, so their saturation is unsure, and a real face may go on reacting.", "r²SCAN+rVV10": 300.0, "RPBE": 0.0}, {"member": "Rh(acac)(CO)2", "note": "With shared crowding, 250 K. The precursor's own deposition leaves 100 K of rev-vdW-DF2's window if its carbon can also become graphite with no barrier. At 225 °C rev-vdW-DF2 favours solid C after Rh(acac)(CO)2, by 0.73 eV an atom; and RhO2 after O2, by 0.50 eV an atom. The model keeps such atoms on top, for another dose to remove, so a real film may be less pure, or that solid. The precursor's carbon has no sink in the model's main runs, so any that stays shuts the face, and limits the growth by assumption. A lack of deposition by the precursor alone, or a window's upper end, is therefore no sign that it's stable. In the other limit, if its carbon can also become graphite with no barrier, which may be too easy, the precursor alone first goes on depositing at 125 °C in rev-vdW-DF2. Only bare C atoms and chains become graphite, so any other fragments can jam the face, and delay that by over 100 K. RhO2 leaves as fast as its vapour pressure in the model allows at 350 to 425 °C in RPBE. That rate is an upper bound, and the pressure can be several powers of ten off, so any etching, onset or end of growth there is unsure. At 75 °C in optB88-vdW the cycles don't settle, but swing, and their mean is given. Such swings need the model's uniform layer, and may not be real. Up to 400 °C the film is etched as RhO2 in only some functionals (400 °C in RPBE), so that may be their error. At 400 °C that gas's vapour pressure is about 1e-16 Pa in rev-vdW-DF2, 1e-21 Pa in r²SCAN+rVV10, 1e-17 Pa in optB88-vdW and 1e-4 Pa in RPBE. Near or below the simulated amounts of C* and O*, DFT's layers rebuild the face or react, so their saturation is unsure, and a real face may go on reacting.", "r²SCAN+rVV10": 350.0, "optB88-vdW": 350.0}, {"member": "Rh(acac)(cod)", "note": "The precursor's own deposition leaves 125 K of rev-vdW-DF2's window if its carbon can also become graphite with no barrier. The model keeps such atoms on top, for another dose to remove, so a real film may be less pure, or that solid. The precursor's carbon has no sink in the model's main runs, so any that stays shuts the face, and limits the growth by assumption. A lack of deposition by the precursor alone, or a window's upper end, is therefore no sign that it's stable. Only bare C atoms and chains become graphite, so any other fragments can jam the face, and delay that by over 100 K. RhO2 leaves as fast as its vapour pressure in the model allows at 350 to 425 °C in RPBE. That rate is an upper bound, and the pressure can be several powers of ten off, so any etching, onset or end of growth there is unsure. Near or below the simulated amounts of O*, DFT's layers rebuild the face or react, so their saturation is unsure, and a real face may go on reacting.", "r²SCAN+rVV10": 250.0, "RPBE": 0.0}, {"member": "Rh(acac)3", "note": "The precursor's own deposition leaves 150 K of rev-vdW-DF2's window if its carbon can also become graphite with no barrier. At 250 °C rev-vdW-DF2 favours solid C after Rh(acac)3, by 0.67 eV an atom; and RhO2 after O2, by 0.48 eV an atom. The model keeps such atoms on top, for another dose to remove, so a real film may be less pure, or that solid. The precursor's carbon has no sink in the model's main runs, so any that stays shuts the face, and limits the growth by assumption. A lack of deposition by the precursor alone, or a window's upper end, is therefore no sign that it's stable. In the other limit, if its carbon can also become graphite with no barrier, which may be too easy, the precursor alone first goes on depositing at 225 °C in rev-vdW-DF2. Only bare C atoms and chains become graphite, so any other fragments can jam the face, and delay that by over 100 K. RhO2 leaves as fast as its vapour pressure in the model allows at 350 to 425 °C in RPBE. That rate is an upper bound, and the pressure can be several powers of ten off, so any etching, onset or end of growth there is unsure. At 100 °C in rev-vdW-DF2; 125 °C in optB88-vdW the cycles don't settle, but swing, and their mean is given. Such swings need the model's uniform layer, and may not be real. Near or below the simulated amounts of O*, DFT's layers rebuild the face or react, so their saturation is unsure, and a real face may go on reacting.", "rev-vdW-DF2": 350.0, "r²SCAN+rVV10": 350.0, "optB88-vdW": 350.0, "RPBE": 0.0}, {"member": "Rh(cod)Cp", "note": "With shared crowding, 175 K. The precursor's own deposition leaves 150 K of rev-vdW-DF2's window if its carbon can also become graphite with no barrier. The model keeps such atoms on top, for another dose to remove, so a real film may be less pure, or that solid. The precursor's carbon has no sink in the model's main runs, so any that stays shuts the face, and limits the growth by assumption. A lack of deposition by the precursor alone, or a window's upper end, is therefore no sign that it's stable. Only bare C atoms and chains become graphite, so any other fragments can jam the face, and delay that by over 100 K. RhO2 leaves as fast as its vapour pressure in the model allows at 350 to 425 °C in RPBE. That rate is an upper bound, and the pressure can be several powers of ten off, so any etching, onset or end of growth there is unsure. Near or below the simulated amounts of O*, DFT's layers rebuild the face or react, so their saturation is unsure, and a real face may go on reacting.", "r²SCAN+rVV10": 250.0, "optB88-vdW": 250.0, "RPBE": 0.0}, {"member": "Rh(hfac)(CO)2", "note": "At 225 °C, in most or all of the last cycles, rev-vdW-DF2 favours solid RhO2 after O2, by 0.50 eV an atom. The model keeps such atoms on top, for another dose to remove, so a real film may be less pure, or that solid. The precursor's carbon has no sink in the model's main runs, so any that stays shuts the face, and limits the growth by assumption. A lack of deposition by the precursor alone, or a window's upper end, is therefore no sign that it's stable. In the other limit, if its carbon can also become graphite with no barrier, which may be too easy, the precursor alone still stops up to 650 °C in rev-vdW-DF2. Other residues, or fragments that don't reach bare C, can still shut the face, so that is no sign of stability either. RhO2 leaves as fast as its vapour pressure in the model allows at 350 to 425 °C in RPBE. That rate is an upper bound, and the pressure can be several powers of ten off, so any etching, onset or end of growth there is unsure. Such swings need the model's uniform layer, and may not be real. Up to 400 °C the film is etched as RhO2 in only some functionals (400 °C in RPBE), so that may be their error. At 400 °C that gas's vapour pressure is about 1e-16 Pa in rev-vdW-DF2, 1e-21 Pa in r²SCAN+rVV10, 1e-17 Pa in optB88-vdW and 1e-4 Pa in RPBE. Near or below the simulated amounts of O*, DFT's layers rebuild the face or react, so their saturation is unsure, and a real face may go on reacting."}, {"member": "RhCp(CO)2", "note": "With shared crowding, 250 K. At 225 °C rev-vdW-DF2 favours solid C after RhCp(CO)2, by 1.03 eV an atom; and RhO2 after O2, by 0.50 eV an atom. The model keeps such atoms on top, for another dose to remove, so a real film may be less pure, or that solid. As the precursor lands, a ligand already lets go of much of its hold on the metal, so its binding includes that, and its first barriers aren't those of the whole molecule. Whether a search finds such a form is partly chance, and can make similar precursors' binding differ by over 2 eV. The precursor's carbon has no sink in the model's main runs, so any that stays shuts the face, and limits the growth by assumption. A lack of deposition by the precursor alone, or a window's upper end, is therefore no sign that it's stable. In the other limit, if its carbon can also become graphite with no barrier, which may be too easy, the precursor alone first goes on depositing at 250 °C in rev-vdW-DF2. Only bare C atoms and chains become graphite, so any other fragments can jam the face, and delay that by over 100 K. RhO2 leaves as fast as its vapour pressure in the model allows at 350 to 425 °C in RPBE. That rate is an upper bound, and the pressure can be several powers of ten off, so any etching, onset or end of growth there is unsure. Near or below the simulated amounts of O*, DFT's layers rebuild the face or react, so their saturation is unsure, and a real face may go on reacting.", "optB88-vdW": 300.0}, {"member": "[RhCl(CO)2]2", "note": "At 150 °C rev-vdW-DF2 favours solid RhO2 after O2, by 0.56 eV an atom. The model keeps such atoms on top, for another dose to remove, so a real film may be less pure, or that solid. The precursor's carbon has no sink in the model's main runs, so any that stays shuts the face, and limits the growth by assumption. A lack of deposition by the precursor alone, or a window's upper end, is therefore no sign that it's stable. Only bare C atoms and chains become graphite, so any other fragments can jam the face, and delay that by over 100 K. RhCl3 (which is assumed to be as volatile as RhI3) or RhO2 leaves as fast as its vapour pressure in the model allows at 475 to 575 °C in rev-vdW-DF2; 550 to 650 °C in r²SCAN+rVV10; 525 to 650 °C in optB88-vdW; 350 to 425 °C in RPBE. That rate is an upper bound, and the pressure can be several powers of ten off, so any etching, onset or end of growth there is unsure. Near or below the simulated amounts of O*, DFT's layers rebuild the face or react, so their saturation is unsure, and a real face may go on reacting.", "RPBE": 150.0}, {"member": "[RhCl(PF3)2]2", "note": "At 225 °C rev-vdW-DF2 favours solid RhO2 after O2, by 0.50 eV an atom. The model keeps such atoms on top, for another dose to remove, so a real film may be less pure, or that solid. RhO2 leaves as fast as its vapour pressure in the model allows at 350 to 425 °C in RPBE. That rate is an upper bound, and the pressure can be several powers of ten off, so any etching, onset or end of growth there is unsure. Near or below the simulated amounts of O*, DFT's layers rebuild the face or react, so their saturation is unsure, and a real face may go on reacting."}]}]}